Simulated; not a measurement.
{"series": "Thermal ALD on Ru(0001) with NH3 and then H2", "what_changes": "the metal's precursor", "about": "These values are gathered from the members' own records, and the series may have further members that aren't given here. A pair of members is compared in the methods that have both. The methods disagree on it if two put it in opposite orders, each by more than any stated margin, and it's otherwise too close to tell if one is within that margin. Signs are counted likewise. A percentage is null where the mean size is within the margin. Agreement between methods doesn't show that they're right.", "quantities": [{"quantity": "the lowest temperature at which the film grows, limited or not, in K", "methods_and_checks": ["Our own mean-field simulations of thermal ALD on one face of the film, every 25 °C from 50 to 650 °C, with rate constants from plane-wave DFT: rev-vdW-DF2's structures and vibrations, and each functional's single points. Doses are 10 Pa of the precursor for 2 s and 100 Pa of each co-reactant for 10 s. optB88-vdW is close kin to rev-vdW-DF2, and RPBE has no dispersion, which can give a molecule a false barrier to landing. The model has only the film's own surface and buries free carbon only where a quantity says so, so it can miss the decomposition that ends a real window. It assumes that by-products never return, so that an uphill cycle can run, that a dose of Si or B limits itself, and that just one layer of a compound film can react in a cycle, and mixes freely. It also assumes that H and a co-reactant's own species don't crowd the precursor's, though in DFT's layers they do. Many windows rest on that, so a note gives rev-vdW-DF2's value with shared crowding where it differs. Each cycle has its own list of steps, whose choice can change a carbon-bearing precursor's growth hundreds of times, and decide whether there is any. A full layer can jam, since a step's products need their whole size in it, which can give a false lack of growth. Growth counts as the film's where it's near its composition, the precursor doesn't go on depositing with its residues, and no one foreign solid stays favoured, with over one atom a nm² of its foreign elements on the face, through all the doses (in unlimited growth, the precursor's) of the last cycle, or of most of the last ones where they swing. One usually is after some dose, so a real film may be impure. Growth doesn't count as self-limited where a longer dose of the precursor, or of a co-reactant with Al or Zn, was found to raise the deposit steeply, to several layers. All four functionals put every checked deposition from a halide, a carbonyl or RuO4 too far uphill, by about half of its enthalpy's mean size, so a lack of growth, or etching, may be false even where they agree. This model missed our pass mark against published processes (70% of each outcome right, and temperatures within 50 K, better than guessing their median and 75% in order). So did an earlier version, whose cases guided its changes. It ran at its own doses, on flat faces, and is fitted to no case, but wasn't built blind to any. Growth counted, self-limited or not, at any temperature that the paper tried, unless one foreign solid stayed favoured. The figures are rev-vdW-DF2's. Its new cases are too few for a pass. Of 6 processes that grew the metal, it grew it in 3, but all of those are just old cases with one more dose. In 6 that grew an oxide or a nitride, it grew no metal, but nothing else either. For 7 precursors, its temperatures of decomposition were a mean 219 K from the published ones (42% of the absolute temperature; +162 K with its sign), or 120 K (23%; +40 K) if their carbon can become graphite, against 85 K for guessing their median. Many of the published ones are only upper bounds, and one is disputed. On the old cases, which are no test of the changes, it grew the metal in 19 of the 24 that did (RPBE in 4, and rev-vdW-DF2 in 2 if every adsorbate crowds every other), and wrongly in 3 of the 11 that didn't. It was off by 78 K (16%; +58 K) in 18 lowest reported temperatures of growth, against 47 K for guessing, and by 267 K (50%; +255 K) in 8 of decomposition, or 126 K (24%; +37 K) with graphite, against 86 K. Temperatures outside 50 to 650 °C count as those ends, and without graphite 9 of the 15 precursors didn't decompose below 650 °C. Most of the processes that grew the metal burn the ligands of Ru, Rh or Ir, and none confirms the model's growth from a chloride, or of a silicide or an aluminide. The model also missed our pass mark on published processes for Co, Cu, Ni, Pt, W and four nitrides, with no silicide or aluminide among them. They were listed beforehand, but the model was then changed after runs on closely related cycles, and a few weren't calculated. In rev-vdW-DF2 it grew the metal in 13 of 15 that did (7 if every adsorbate crowds every other, and 4 in RPBE), though two of those were only a Cu precursor's own decomposition. The count stayed at 13 until more of nitrogen's steps were added, which made it 14, but that came after these results had been seen, so the gain is no test. It grew the metal in just 2 of 12 more that had been set aside as poorer tests. It grew a conducting nitride in 2 of 10 that did, and only from 450 °C. Of 28 that gave an oxide, another nitride or nothing, it wrongly grew the conductor in 11 (4 with that crowding), and nothing in 14. With O₂ or O₃ as the only co-reactant, all 12 processes of Co, Cu, Ni and W really gave oxides, but it gave the metal in 7. It was off by a mean 122 K (23% of the absolute temperature; +89 K with its sign) in 11 lowest reported temperatures of growth, most of all on the nitrides, against 79 K for guessing their median. In 11 temperatures of decomposition, many only bounds and none on Cu or Ni, it was off by 264 K (51%; +264 K), or 135 K (26%; +84 K) with graphite, against 66 K. Those figures count as 650 °C the 2 that didn't grow below that, and the 7 that didn't decompose (1 with graphite)."], "members": [{"member": "Ru(C2H5)Cp(CO)2", "note": "With shared crowding, none. How much of it would form wasn't calculated. At 400 °C, in most or all of the last cycles, rev-vdW-DF2 favours solid C after Ru(C2H5)Cp(CO)2, by 0.99 eV an atom; and C after NH3, by 0.43 eV an atom. The model keeps such atoms on top, for another dose to remove, so a real film may be less pure, or that solid. The precursor's carbon has no sink in the model's main runs, so any that stays shuts the face, and limits the growth by assumption. A lack of deposition by the precursor alone, or a window's upper end, is therefore no sign that it's stable. In the other limit, if its carbon can also become graphite with no barrier, which may be too easy, the precursor alone first goes on depositing at 375 °C in rev-vdW-DF2. Only bare C atoms and chains become graphite, so any other fragments can jam the face, and delay that by over 100 K. At 375 to 400 °C in rev-vdW-DF2; 350 and 475 °C in r²SCAN+rVV10; 325 and 400 to 425 °C in optB88-vdW the cycles don't settle, but swing, and their mean is given. Such swings need the model's uniform layer, and may not be real.", "rev-vdW-DF2": 673.0, "r²SCAN+rVV10": 748.0, "optB88-vdW": 698.0}, {"member": "Ru(C6H6)(chd)", "note": "None up to 923 K in RPBE. How much of it would form wasn't calculated. At 400 °C rev-vdW-DF2 favours solid C after Ru(C6H6)(chd), by 0.75 eV an atom; and C after NH3, by 0.22 eV an atom. The model keeps such atoms on top, for another dose to remove, so a real film may be less pure, or that solid. The precursor's carbon has no sink in the model's main runs, so any that stays shuts the face, and limits the growth by assumption. A lack of deposition by the precursor alone, or a window's upper end, is therefore no sign that it's stable. In the other limit, if its carbon can also become graphite with no barrier, which may be too easy, the precursor alone first goes on depositing at 50 °C in rev-vdW-DF2. Only bare C atoms and chains become graphite, so any other fragments can jam the face, and delay that by over 100 K. Only thresholds tell the two apart, so it may still rise in step with the dose. ", "rev-vdW-DF2": 673.0, "r²SCAN+rVV10": 698.0, "optB88-vdW": 673.0}, {"member": "Ru(C6H6)(tmm)", "note": "None up to 923 K in RPBE. With shared crowding, none. The cycles already deposit from 498 K in rev-vdW-DF2 (solid C), 523 K in r²SCAN+rVV10 (solid C) and 423 K in optB88-vdW (solid C), and only the favouring of that solid keeps this from counting. How much of it would form wasn't calculated. At 400 °C rev-vdW-DF2 favours solid C after Ru(C6H6)(tmm), by 0.90 eV an atom. The model keeps such atoms on top, for another dose to remove, so a real film may be less pure, or that solid. The precursor's carbon has no sink in the model's main runs, so any that stays shuts the face, and limits the growth by assumption. A lack of deposition by the precursor alone, or a window's upper end, is therefore no sign that it's stable. In the other limit, if its carbon can also become graphite with no barrier, which may be too easy, the precursor alone first goes on depositing at 275 °C in rev-vdW-DF2. Only bare C atoms and chains become graphite, so any other fragments can jam the face, and delay that by over 100 K. ", "rev-vdW-DF2": 673.0, "r²SCAN+rVV10": 573.0, "optB88-vdW": 673.0}, {"member": "Ru(CH2CHCH2)2(cod)", "note": "None up to 923 K in RPBE. With shared crowding, none. The cycles already deposit from 648 K in rev-vdW-DF2 (solid C), 673 K in r²SCAN+rVV10 (solid C) and 648 K in optB88-vdW (solid C), and only the favouring of that solid keeps this from counting. How much of it would form wasn't calculated. The precursor's carbon has no sink in the model's main runs, so any that stays shuts the face, and limits the growth by assumption. A lack of deposition by the precursor alone, or a window's upper end, is therefore no sign that it's stable. In the other limit, if its carbon can also become graphite with no barrier, which may be too easy, the precursor alone first goes on depositing at 350 °C in rev-vdW-DF2. Only bare C atoms and chains become graphite, so any other fragments can jam the face, and delay that by over 100 K.", "rev-vdW-DF2": 698.0, "r²SCAN+rVV10": 698.0, "optB88-vdW": 698.0}, {"member": "Ru(CH2CHCHCH2)(CO)3", "note": "With shared crowding, none. The cycles already deposit from 598 K in rev-vdW-DF2 (solid C), 598 K in optB88-vdW (solid C) and 498 K in RPBE (solid C), and only the favouring of that solid keeps this from counting. How much of it would form wasn't calculated. As the precursor lands, a ligand already lets go of much of its hold on the metal, so its binding includes that, and its first barriers aren't those of the whole molecule. Whether a search finds such a form is partly chance, and can make similar precursors' binding differ by over 2 eV. The precursor's carbon has no sink in the model's main runs, so any that stays shuts the face, and limits the growth by assumption. A lack of deposition by the precursor alone, or a window's upper end, is therefore no sign that it's stable. In the other limit, if its carbon can also become graphite with no barrier, which may be too easy, the precursor alone first goes on depositing at 250 °C in rev-vdW-DF2. Only bare C atoms and chains become graphite, so any other fragments can jam the face, and delay that by over 100 K.", "rev-vdW-DF2": 698.0, "optB88-vdW": 698.0, "RPBE": 898.0}, {"member": "Ru(CH2CHCHCH2)(PhEt)", "note": "With shared crowding, none. How much of it would form wasn't calculated. At 400 °C rev-vdW-DF2 favours solid C after Ru(CH2CHCHCH2)(PhEt), by 0.87 eV an atom; and C after NH3, by 0.38 eV an atom. The model keeps such atoms on top, for another dose to remove, so a real film may be less pure, or that solid. As the precursor lands, a ligand already lets go of much of its hold on the metal, so its binding includes that, and its first barriers aren't those of the whole molecule. Whether a search finds such a form is partly chance, and can make similar precursors' binding differ by over 2 eV. The precursor's carbon has no sink in the model's main runs, so any that stays shuts the face, and limits the growth by assumption. A lack of deposition by the precursor alone, or a window's upper end, is therefore no sign that it's stable. Only bare C atoms and chains become graphite, so any other fragments can jam the face, and delay that by over 100 K.", "rev-vdW-DF2": 673.0, "r²SCAN+rVV10": 673.0, "optB88-vdW": 698.0}, {"member": "Ru(CH3)Cp(CO)2", "note": "With shared crowding, none. The cycles already deposit from 648 K in rev-vdW-DF2 (solid C), 648 K in r²SCAN+rVV10 (solid C), 648 K in optB88-vdW (solid C) and 573 K in RPBE (solid C), and only the favouring of that solid keeps this from counting. How much of it would form wasn't calculated. At 400 °C, in most or all of the last cycles, rev-vdW-DF2 favours solid C after Ru(CH3)Cp(CO)2, by 1.03 eV an atom; and C after NH3, by 0.44 eV an atom. The model keeps such atoms on top, for another dose to remove, so a real film may be less pure, or that solid. The precursor's carbon has no sink in the model's main runs, so any that stays shuts the face, and limits the growth by assumption. A lack of deposition by the precursor alone, or a window's upper end, is therefore no sign that it's stable. In the other limit, if its carbon can also become graphite with no barrier, which may be too easy, the precursor alone first goes on depositing at 400 °C in rev-vdW-DF2. Only bare C atoms and chains become graphite, so any other fragments can jam the face, and delay that by over 100 K. At 375 to 400 °C in rev-vdW-DF2; 350 to 375 and 450 °C in optB88-vdW the cycles don't settle, but swing, and their mean is given. Such swings need the model's uniform layer, and may not be real.", "rev-vdW-DF2": 673.0, "r²SCAN+rVV10": 823.0, "optB88-vdW": 723.0, "RPBE": 823.0}, {"member": "Ru(CO)5", "note": "Perhaps lower in optB88-vdW and RPBE. The precursor's carbon has no sink in the model's main runs, so any that stays shuts the face, and limits the growth by assumption. A lack of deposition by the precursor alone, or a window's upper end, is therefore no sign that it's stable. In the other limit, if its carbon can also become graphite with no barrier, which may be too easy, the precursor alone first goes on depositing at 75 °C in rev-vdW-DF2. Only bare C atoms and chains become graphite, so any other fragments can jam the face, and delay that by over 100 K. Only thresholds tell the two apart, so it may still rise in step with the dose.", "rev-vdW-DF2": 348.0}, {"member": "Ru(EtCp)(dmpd)", "note": "None up to 923 K in RPBE. With shared crowding, none. The cycles already deposit from 673 K in rev-vdW-DF2 (solid C), 573 K in r²SCAN+rVV10 (solid C) and 648 K in optB88-vdW (solid C), and only the favouring of that solid keeps this from counting. How much of it would form wasn't calculated. The precursor's carbon has no sink in the model's main runs, so any that stays shuts the face, and limits the growth by assumption. A lack of deposition by the precursor alone, or a window's upper end, is therefore no sign that it's stable. In the other limit, if its carbon can also become graphite with no barrier, which may be too easy, the precursor alone first goes on depositing at 250 °C in rev-vdW-DF2. Only bare C atoms and chains become graphite, so any other fragments can jam the face, and delay that by over 100 K.", "rev-vdW-DF2": 723.0, "optB88-vdW": 698.0}, {"member": "Ru(EtCp)2", "note": "None up to 923 K in RPBE. How much of it would form wasn't calculated. The precursor's carbon has no sink in the model's main runs, so any that stays shuts the face, and limits the growth by assumption. A lack of deposition by the precursor alone, or a window's upper end, is therefore no sign that it's stable. In the other limit, if its carbon can also become graphite with no barrier, which may be too easy, the precursor alone first goes on depositing at 250 °C in rev-vdW-DF2. Only bare C atoms and chains become graphite, so any other fragments can jam the face, and delay that by over 100 K.", "rev-vdW-DF2": 698.0, "r²SCAN+rVV10": 723.0, "optB88-vdW": 673.0}, {"member": "Ru(Me-amd)2(CO)2", "note": "None up to 923 K in RPBE. With shared crowding, 848 K. The cycles already deposit from 448 K in rev-vdW-DF2 (solid C), 448 K in r²SCAN+rVV10 (solid C) and 448 K in optB88-vdW (solid C), and only the favouring of that solid keeps this from counting. How much of it would form wasn't calculated. At 350 °C rev-vdW-DF2 favours solid C after Ru(Me-amd)2(CO)2, by 1.01 eV an atom. The model keeps such atoms on top, for another dose to remove, so a real film may be less pure, or that solid. As the precursor lands, a ligand already lets go of much of its hold on the metal, so its binding includes that, and its first barriers aren't those of the whole molecule. Whether a search finds such a form is partly chance, and can make similar precursors' binding differ by over 2 eV. The precursor's carbon has no sink in the model's main runs, so any that stays shuts the face, and limits the growth by assumption. A lack of deposition by the precursor alone, or a window's upper end, is therefore no sign that it's stable. Only bare C atoms and chains become graphite, so any other fragments can jam the face, and delay that by over 100 K.", "rev-vdW-DF2": 548.0, "r²SCAN+rVV10": 548.0, "optB88-vdW": 573.0}, {"member": "Ru(MeCp)2", "note": "None up to 923 K in RPBE. With shared crowding, 848 K. How much of it would form wasn't calculated. The precursor's carbon has no sink in the model's main runs, so any that stays shuts the face, and limits the growth by assumption. A lack of deposition by the precursor alone, or a window's upper end, is therefore no sign that it's stable. In the other limit, if its carbon can also become graphite with no barrier, which may be too easy, the precursor alone first goes on depositing at 375 °C in rev-vdW-DF2. Only bare C atoms and chains become graphite, so any other fragments can jam the face, and delay that by over 100 K.", "rev-vdW-DF2": 698.0, "r²SCAN+rVV10": 698.0, "optB88-vdW": 673.0}, {"member": "Ru(PF3)5", "note": "None up to 923 K in rev-vdW-DF2, r²SCAN+rVV10, optB88-vdW and RPBE."}, {"member": "Ru(PhEt)(chd)", "note": "None up to 923 K in RPBE. The cycles already deposit from 598 K in rev-vdW-DF2 (solid C), 598 K in r²SCAN+rVV10 (solid C) and 573 K in optB88-vdW (solid C), and only the favouring of that solid keeps this from counting. How much of it would form wasn't calculated. The precursor's carbon has no sink in the model's main runs, so any that stays shuts the face, and limits the growth by assumption. A lack of deposition by the precursor alone, or a window's upper end, is therefore no sign that it's stable. Only bare C atoms and chains become graphite, so any other fragments can jam the face, and delay that by over 100 K.", "rev-vdW-DF2": 698.0, "r²SCAN+rVV10": 748.0, "optB88-vdW": 698.0}, {"member": "Ru(acac)2(CO)2", "note": "None up to 923 K in RPBE. The cycles already deposit from 448 K in rev-vdW-DF2 (solid C), 423 K in r²SCAN+rVV10 (solid C) and 448 K in optB88-vdW (solid C), and only the favouring of that solid keeps this from counting. How much of it would form wasn't calculated. At 400 °C rev-vdW-DF2 favours solid C after Ru(acac)2(CO)2, by 0.91 eV an atom. The model keeps such atoms on top, for another dose to remove, so a real film may be less pure, or that solid. The precursor's carbon has no sink in the model's main runs, so any that stays shuts the face, and limits the growth by assumption. A lack of deposition by the precursor alone, or a window's upper end, is therefore no sign that it's stable. Only bare C atoms and chains become graphite, so any other fragments can jam the face, and delay that by over 100 K.", "rev-vdW-DF2": 648.0, "r²SCAN+rVV10": 573.0, "optB88-vdW": 648.0}, {"member": "Ru(acac)3", "note": "None up to 923 K in RPBE. With shared crowding, 723 K. The cycles already deposit from 473 K in rev-vdW-DF2 (solid C), 473 K in r²SCAN+rVV10 (solid C) and 473 K in optB88-vdW (solid C), and only the favouring of that solid keeps this from counting. How much of it would form wasn't calculated. At 375 °C rev-vdW-DF2 favours solid C after Ru(acac)3, by 0.82 eV an atom. The model keeps such atoms on top, for another dose to remove, so a real film may be less pure, or that solid. The precursor's carbon has no sink in the model's main runs, so any that stays shuts the face, and limits the growth by assumption. A lack of deposition by the precursor alone, or a window's upper end, is therefore no sign that it's stable. Only bare C atoms and chains become graphite, so any other fragments can jam the face, and delay that by over 100 K.", "r²SCAN+rVV10": 573.0}, {"member": "Ru(chd)(CO)3", "note": "None up to 923 K in rev-vdW-DF2 and r²SCAN+rVV10. How much of it would form wasn't calculated. The precursor's carbon has no sink in the model's main runs, so any that stays shuts the face, and limits the growth by assumption. A lack of deposition by the precursor alone, or a window's upper end, is therefore no sign that it's stable. In the other limit, if its carbon can also become graphite with no barrier, which may be too easy, the precursor alone first goes on depositing at 100 °C in rev-vdW-DF2. Only bare C atoms and chains become graphite, so any other fragments can jam the face, and delay that by over 100 K.", "optB88-vdW": 348.0}, {"member": "Ru(cod)(CO)3", "note": "With shared crowding, none. How much of it would form wasn't calculated. At 400 °C, in most or all of the last cycles, rev-vdW-DF2 favours solid C after Ru(cod)(CO)3, by 0.98 eV an atom; and C after NH3, by 0.33 eV an atom. The model keeps such atoms on top, for another dose to remove, so a real film may be less pure, or that solid. The precursor's carbon has no sink in the model's main runs, so any that stays shuts the face, and limits the growth by assumption. A lack of deposition by the precursor alone, or a window's upper end, is therefore no sign that it's stable. In the other limit, if its carbon can also become graphite with no barrier, which may be too easy, the precursor alone first goes on depositing at 325 °C in rev-vdW-DF2. Only bare C atoms and chains become graphite, so any other fragments can jam the face, and delay that by over 100 K. At 375 to 400 °C in rev-vdW-DF2; 350 °C in r²SCAN+rVV10; 350 to 425 °C in optB88-vdW the cycles don't settle, but swing, and their mean is given. Such swings need the model's uniform layer, and may not be real.", "rev-vdW-DF2": 673.0, "r²SCAN+rVV10": 748.0, "optB88-vdW": 698.0, "RPBE": 873.0}, {"member": "Ru(cymene)(chd)", "note": "None up to 923 K in RPBE. With shared crowding, 823 K. How much of it would form wasn't calculated. The precursor's carbon has no sink in the model's main runs, so any that stays shuts the face, and limits the growth by assumption. A lack of deposition by the precursor alone, or a window's upper end, is therefore no sign that it's stable. In the other limit, if its carbon can also become graphite with no barrier, which may be too easy, the precursor alone first goes on depositing at 250 °C in rev-vdW-DF2. Only bare C atoms and chains become graphite, so any other fragments can jam the face, and delay that by over 100 K. At 375 to 400 °C in rev-vdW-DF2; 475 °C in r²SCAN+rVV10 the cycles don't settle, but swing, and their mean is given. Such swings need the model's uniform layer, and may not be real.", "rev-vdW-DF2": 698.0, "r²SCAN+rVV10": 748.0, "optB88-vdW": 698.0}, {"member": "Ru(cymene)(tmm)", "note": "None up to 923 K in RPBE. With shared crowding, none. The cycles already deposit from 598 K in rev-vdW-DF2 (solid C), 573 K in r²SCAN+rVV10 (solid C) and 573 K in optB88-vdW (solid C), and only the favouring of that solid keeps this from counting. How much of it would form wasn't calculated. At 400 °C rev-vdW-DF2 favours solid C after Ru(cymene)(tmm), by 0.79 eV an atom; and C after NH3, by 0.41 eV an atom. The model keeps such atoms on top, for another dose to remove, so a real film may be less pure, or that solid. The precursor's carbon has no sink in the model's main runs, so any that stays shuts the face, and limits the growth by assumption. A lack of deposition by the precursor alone, or a window's upper end, is therefore no sign that it's stable. In the other limit, if its carbon can also become graphite with no barrier, which may be too easy, the precursor alone first goes on depositing at 250 °C in rev-vdW-DF2. Only bare C atoms and chains become graphite, so any other fragments can jam the face, and delay that by over 100 K.", "rev-vdW-DF2": 673.0, "r²SCAN+rVV10": 648.0, "optB88-vdW": 698.0}, {"member": "Ru(dmbd)(CO)3", "note": "With shared crowding, none. The cycles already deposit from 498 K in rev-vdW-DF2 (solid C), 498 K in r²SCAN+rVV10 (solid C), 473 K in optB88-vdW (solid C) and 498 K in RPBE (solid C), and only the favouring of that solid keeps this from counting. How much of it would form wasn't calculated. At 400 °C rev-vdW-DF2 favours solid C after Ru(dmbd)(CO)3, by 1.13 eV an atom. The model keeps such atoms on top, for another dose to remove, so a real film may be less pure, or that solid. The precursor's carbon has no sink in the model's main runs, so any that stays shuts the face, and limits the growth by assumption. A lack of deposition by the precursor alone, or a window's upper end, is therefore no sign that it's stable. In the other limit, if its carbon can also become graphite with no barrier, which may be too easy, the precursor alone first goes on depositing at 275 °C in rev-vdW-DF2. Only bare C atoms and chains become graphite, so any other fragments can jam the face, and delay that by over 100 K.", "rev-vdW-DF2": 673.0, "r²SCAN+rVV10": 573.0, "optB88-vdW": 673.0, "RPBE": 848.0}, {"member": "Ru(dmpd)2", "note": "None up to 923 K in RPBE. With shared crowding, 898 K. The cycles already deposit from 473 K in rev-vdW-DF2 (solid C), 498 K in r²SCAN+rVV10 (solid C) and 448 K in optB88-vdW (solid C), and only the favouring of that solid keeps this from counting. How much of it would form wasn't calculated. At 400 °C rev-vdW-DF2 favours solid C after Ru(dmpd)2, by 1.10 eV an atom. The model keeps such atoms on top, for another dose to remove, so a real film may be less pure, or that solid. The precursor's carbon has no sink in the model's main runs, so any that stays shuts the face, and limits the growth by assumption. A lack of deposition by the precursor alone, or a window's upper end, is therefore no sign that it's stable. Only bare C atoms and chains become graphite, so any other fragments can jam the face, and delay that by over 100 K.", "rev-vdW-DF2": 673.0, "r²SCAN+rVV10": 573.0, "optB88-vdW": 673.0}, {"member": "Ru(hfac)2(CO)2", "note": "None up to 923 K in RPBE. The cycles already deposit from 448 K in rev-vdW-DF2 (solid C), 423 K in r²SCAN+rVV10 (solid C) and 448 K in optB88-vdW (solid C), and only the favouring of that solid keeps this from counting. How much of it would form wasn't calculated. At 375 °C rev-vdW-DF2 favours solid C after Ru(hfac)2(CO)2, by 0.34 eV an atom. The model keeps such atoms on top, for another dose to remove, so a real film may be less pure, or that solid. The precursor's carbon has no sink in the model's main runs, so any that stays shuts the face, and limits the growth by assumption. A lack of deposition by the precursor alone, or a window's upper end, is therefore no sign that it's stable. In the other limit, if its carbon can also become graphite with no barrier, which may be too easy, the precursor alone still stops up to 650 °C in rev-vdW-DF2. Other residues, or fragments that don't reach bare C, can still shut the face, so that is no sign of stability either. Such swings need the model's uniform layer, and may not be real.", "r²SCAN+rVV10": 548.0}, {"member": "Ru(tmm)(CO)3", "note": "None up to 923 K in rev-vdW-DF2 and optB88-vdW. How much of it would form wasn't calculated. The precursor's carbon has no sink in the model's main runs, so any that stays shuts the face, and limits the growth by assumption. A lack of deposition by the precursor alone, or a window's upper end, is therefore no sign that it's stable. Only bare C atoms and chains become graphite, so any other fragments can jam the face, and delay that by over 100 K. ", "r²SCAN+rVV10": 598.0, "RPBE": 848.0}, {"member": "Ru3(CO)12", "note": "Perhaps lower in RPBE. The precursor's carbon has no sink in the model's main runs, so any that stays shuts the face, and limits the growth by assumption. A lack of deposition by the precursor alone, or a window's upper end, is therefore no sign that it's stable. In the other limit, if its carbon can also become graphite with no barrier, which may be too easy, the precursor alone first goes on depositing at 100 °C in rev-vdW-DF2. Only bare C atoms and chains become graphite, so any other fragments can jam the face, and delay that by over 100 K.", "rev-vdW-DF2": 348.0, "optB88-vdW": 348.0}, {"member": "RuCl4", "note": "With shared crowding, 473 K. RuCl3 (which is assumed to be as volatile as RuI3) leaves as fast as its vapour pressure in the model allows at 400 to 575 °C in rev-vdW-DF2; 350 to 600 °C in r²SCAN+rVV10; 425 to 625 °C in optB88-vdW. That rate is an upper bound, and the pressure can be several powers of ten off, so any etching, onset or end of growth there is unsure. Each functional takes free RuCl4 at its own lowest spin, with 0 unpaired electrons in rev-vdW-DF2, but 4 in r²SCAN+rVV10. On the face they all began from rev-vdW-DF2's spin, so one that favours another may bind it too weakly, by up to several tenths of an eV.", "rev-vdW-DF2": 448.0, "r²SCAN+rVV10": 473.0, "optB88-vdW": 423.0, "RPBE": 473.0}, {"member": "RuCp2", "note": "None up to 923 K in RPBE. With shared crowding, none. How much of it would form wasn't calculated. At 400 °C, in most or all of the last cycles, rev-vdW-DF2 favours solid C after RuCp2, by 0.98 eV an atom; and C after NH3, by 0.42 eV an atom. The model keeps such atoms on top, for another dose to remove, so a real film may be less pure, or that solid. The precursor's carbon has no sink in the model's main runs, so any that stays shuts the face, and limits the growth by assumption. A lack of deposition by the precursor alone, or a window's upper end, is therefore no sign that it's stable. In the other limit, if its carbon can also become graphite with no barrier, which may be too easy, the precursor alone first goes on depositing at 375 °C in rev-vdW-DF2. Only bare C atoms and chains become graphite, so any other fragments can jam the face, and delay that by over 100 K. At 350 to 400 °C in rev-vdW-DF2; 325 to 350 °C in r²SCAN+rVV10; 350 to 425 °C in optB88-vdW the cycles don't settle, but swing, and their mean is given. Such swings need the model's uniform layer, and may not be real.", "rev-vdW-DF2": 673.0, "r²SCAN+rVV10": 823.0, "optB88-vdW": 698.0}, {"member": "RuF5", "note": "None up to 923 K in RPBE. That rate is an upper bound, and the pressure can be several powers of ten off, so any etching, onset or end of growth there is unsure. Up to 400 °C the film is etched as RuF4 (which is assumed to be as volatile as RhF4) in only some functionals (350 to 400 °C in RPBE), so that may be their error.", "r²SCAN+rVV10": 348.0, "optB88-vdW": 348.0}, {"member": "RuH2(PF3)4", "note": "None up to 923 K in RPBE. Perhaps lower in rev-vdW-DF2, r²SCAN+rVV10 and optB88-vdW. "}, {"member": "RuO4", "note": "With shared crowding, 523 K. The cycles already deposit from 423 K in optB88-vdW (solid RuO2), and only the favouring of that solid keeps this from counting. How much of it would form wasn't calculated. At 275 °C rev-vdW-DF2 favours solid RuO2 after RuO4, by 0.18 eV an atom; and RuO2 after NH3, by 0.03 eV an atom. The model keeps such atoms on top, for another dose to remove, so a real film may be less pure, or that solid. RuO3 leaves as fast as its vapour pressure in the model allows at 425 to 650 °C in rev-vdW-DF2; 625 to 650 °C in r²SCAN+rVV10; 450 to 650 °C in optB88-vdW. That rate is an upper bound, and the pressure can be several powers of ten off, so any etching, onset or end of growth there is unsure.", "rev-vdW-DF2": 423.0, "optB88-vdW": 448.0, "RPBE": 448.0}, {"member": "RuOF4", "note": "None up to 923 K in RPBE. At 375 °C rev-vdW-DF2 favours solid RuO2 after RuOF4, by 0.37 eV an atom. The model keeps such atoms on top, for another dose to remove, so a real film may be less pure, or that solid. Its outcome depends on steps whose tops weren't found. That rate is an upper bound, and the pressure can be several powers of ten off, so any etching, onset or end of growth there is unsure. At 150 °C in r²SCAN+rVV10 the cycles don't settle, but swing, and their mean is given. Such swings need the model's uniform layer, and may not be real.", "r²SCAN+rVV10": 448.0, "optB88-vdW": 423.0}, {"member": "[RuCl2(CO)3]2", "note": "With shared crowding, 523 K. The precursor's carbon has no sink in the model's main runs, so any that stays shuts the face, and limits the growth by assumption. A lack of deposition by the precursor alone, or a window's upper end, is therefore no sign that it's stable. Only bare C atoms and chains become graphite, so any other fragments can jam the face, and delay that by over 100 K. RuCl3 (which is assumed to be as volatile as RuI3) leaves as fast as its vapour pressure in the model allows at 425 to 475 °C in rev-vdW-DF2; 375 to 550 °C in r²SCAN+rVV10; 425 to 525 °C in optB88-vdW. That rate is an upper bound, and the pressure can be several powers of ten off, so any etching, onset or end of growth there is unsure.", "rev-vdW-DF2": 398.0, "r²SCAN+rVV10": 448.0, "optB88-vdW": 398.0}]}, {"quantity": "the lowest temperature at which the precursor by itself goes on depositing its metal, or a carbide, nitride, oxide or phosphide of it, in K", "methods_and_checks": ["Our own mean-field simulations of thermal ALD on one face of the film, every 25 °C from 50 to 650 °C, with rate constants from plane-wave DFT: rev-vdW-DF2's structures and vibrations, and each functional's single points. Doses are 10 Pa of the precursor for 2 s and 100 Pa of each co-reactant for 10 s. optB88-vdW is close kin to rev-vdW-DF2, and RPBE has no dispersion, which can give a molecule a false barrier to landing. The model has only the film's own surface and buries free carbon only where a quantity says so, so it can miss the decomposition that ends a real window. It assumes that by-products never return, so that an uphill cycle can run, that a dose of Si or B limits itself, and that just one layer of a compound film can react in a cycle, and mixes freely. It also assumes that H and a co-reactant's own species don't crowd the precursor's, though in DFT's layers they do. Many windows rest on that, so a note gives rev-vdW-DF2's value with shared crowding where it differs. Each cycle has its own list of steps, whose choice can change a carbon-bearing precursor's growth hundreds of times, and decide whether there is any. A full layer can jam, since a step's products need their whole size in it, which can give a false lack of growth. Growth counts as the film's where it's near its composition, the precursor doesn't go on depositing with its residues, and no one foreign solid stays favoured, with over one atom a nm² of its foreign elements on the face, through all the doses (in unlimited growth, the precursor's) of the last cycle, or of most of the last ones where they swing. One usually is after some dose, so a real film may be impure. Growth doesn't count as self-limited where a longer dose of the precursor, or of a co-reactant with Al or Zn, was found to raise the deposit steeply, to several layers. All four functionals put every checked deposition from a halide, a carbonyl or RuO4 too far uphill, by about half of its enthalpy's mean size, so a lack of growth, or etching, may be false even where they agree. This model missed our pass mark against published processes (70% of each outcome right, and temperatures within 50 K, better than guessing their median and 75% in order). So did an earlier version, whose cases guided its changes. It ran at its own doses, on flat faces, and is fitted to no case, but wasn't built blind to any. Growth counted, self-limited or not, at any temperature that the paper tried, unless one foreign solid stayed favoured. The figures are rev-vdW-DF2's. Its new cases are too few for a pass. Of 6 processes that grew the metal, it grew it in 3, but all of those are just old cases with one more dose. In 6 that grew an oxide or a nitride, it grew no metal, but nothing else either. For 7 precursors, its temperatures of decomposition were a mean 219 K from the published ones (42% of the absolute temperature; +162 K with its sign), or 120 K (23%; +40 K) if their carbon can become graphite, against 85 K for guessing their median. Many of the published ones are only upper bounds, and one is disputed. On the old cases, which are no test of the changes, it grew the metal in 19 of the 24 that did (RPBE in 4, and rev-vdW-DF2 in 2 if every adsorbate crowds every other), and wrongly in 3 of the 11 that didn't. It was off by 78 K (16%; +58 K) in 18 lowest reported temperatures of growth, against 47 K for guessing, and by 267 K (50%; +255 K) in 8 of decomposition, or 126 K (24%; +37 K) with graphite, against 86 K. Temperatures outside 50 to 650 °C count as those ends, and without graphite 9 of the 15 precursors didn't decompose below 650 °C. Most of the processes that grew the metal burn the ligands of Ru, Rh or Ir, and none confirms the model's growth from a chloride, or of a silicide or an aluminide. The model also missed our pass mark on published processes for Co, Cu, Ni, Pt, W and four nitrides, with no silicide or aluminide among them. They were listed beforehand, but the model was then changed after runs on closely related cycles, and a few weren't calculated. In rev-vdW-DF2 it grew the metal in 13 of 15 that did (7 if every adsorbate crowds every other, and 4 in RPBE), though two of those were only a Cu precursor's own decomposition. The count stayed at 13 until more of nitrogen's steps were added, which made it 14, but that came after these results had been seen, so the gain is no test. It grew the metal in just 2 of 12 more that had been set aside as poorer tests. It grew a conducting nitride in 2 of 10 that did, and only from 450 °C. Of 28 that gave an oxide, another nitride or nothing, it wrongly grew the conductor in 11 (4 with that crowding), and nothing in 14. With O₂ or O₃ as the only co-reactant, all 12 processes of Co, Cu, Ni and W really gave oxides, but it gave the metal in 7. It was off by a mean 122 K (23% of the absolute temperature; +89 K with its sign) in 11 lowest reported temperatures of growth, most of all on the nitrides, against 79 K for guessing their median. In 11 temperatures of decomposition, many only bounds and none on Cu or Ni, it was off by 264 K (51%; +264 K), or 135 K (26%; +84 K) with graphite, against 66 K. Those figures count as 650 °C the 2 that didn't grow below that, and the 7 that didn't decompose (1 with graphite)."], "members": [{"member": "Ru(C2H5)Cp(CO)2", "note": "No temperature can be given in rev-vdW-DF2, r²SCAN+rVV10, optB88-vdW and RPBE. The precursor's carbon has no sink in the model's main runs, so any that stays shuts the face, and limits the growth by assumption. A lack of deposition by the precursor alone, or a window's upper end, is therefore no sign that it's stable. In the other limit, if its carbon can also become graphite with no barrier, which may be too easy, the precursor alone first goes on depositing at 375 °C in rev-vdW-DF2. Only bare C atoms and chains become graphite, so any other fragments can jam the face, and delay that by over 100 K."}, {"member": "Ru(C6H6)(chd)", "note": "No temperature can be given in RPBE. Perhaps lower in rev-vdW-DF2, r²SCAN+rVV10 and optB88-vdW. The precursor's carbon has no sink in the model's main runs, so any that stays shuts the face, and limits the growth by assumption. A lack of deposition by the precursor alone, or a window's upper end, is therefore no sign that it's stable. In the other limit, if its carbon can also become graphite with no barrier, which may be too easy, the precursor alone first goes on depositing at 50 °C in rev-vdW-DF2. Only bare C atoms and chains become graphite, so any other fragments can jam the face, and delay that by over 100 K."}, {"member": "Ru(C6H6)(tmm)", "note": "No temperature can be given in rev-vdW-DF2, r²SCAN+rVV10, optB88-vdW and RPBE. The precursor's carbon has no sink in the model's main runs, so any that stays shuts the face, and limits the growth by assumption. A lack of deposition by the precursor alone, or a window's upper end, is therefore no sign that it's stable. In the other limit, if its carbon can also become graphite with no barrier, which may be too easy, the precursor alone first goes on depositing at 275 °C in rev-vdW-DF2. Only bare C atoms and chains become graphite, so any other fragments can jam the face, and delay that by over 100 K."}, {"member": "Ru(CH2CHCH2)2(cod)", "note": "No temperature can be given in rev-vdW-DF2, r²SCAN+rVV10, optB88-vdW and RPBE. The precursor's carbon has no sink in the model's main runs, so any that stays shuts the face, and limits the growth by assumption. A lack of deposition by the precursor alone, or a window's upper end, is therefore no sign that it's stable. In the other limit, if its carbon can also become graphite with no barrier, which may be too easy, the precursor alone first goes on depositing at 350 °C in rev-vdW-DF2. Only bare C atoms and chains become graphite, so any other fragments can jam the face, and delay that by over 100 K."}, {"member": "Ru(CH2CHCHCH2)(CO)3", "note": "No temperature can be given in r²SCAN+rVV10 and RPBE. With shared crowding, 873 K. As the precursor lands, a ligand already lets go of much of its hold on the metal, so its binding includes that, and its first barriers aren't those of the whole molecule. Whether a search finds such a form is partly chance, and can make similar precursors' binding differ by over 2 eV. The precursor's carbon has no sink in the model's main runs, so any that stays shuts the face, and limits the growth by assumption. A lack of deposition by the precursor alone, or a window's upper end, is therefore no sign that it's stable. In the other limit, if its carbon can also become graphite with no barrier, which may be too easy, the precursor alone first goes on depositing at 250 °C in rev-vdW-DF2. Only bare C atoms and chains become graphite, so any other fragments can jam the face, and delay that by over 100 K.", "rev-vdW-DF2": 898.0, "optB88-vdW": 848.0}, {"member": "Ru(CH2CHCHCH2)(PhEt)", "note": "No temperature can be given in rev-vdW-DF2, r²SCAN+rVV10, optB88-vdW and RPBE. As the precursor lands, a ligand already lets go of much of its hold on the metal, so its binding includes that, and its first barriers aren't those of the whole molecule. Whether a search finds such a form is partly chance, and can make similar precursors' binding differ by over 2 eV. The precursor's carbon has no sink in the model's main runs, so any that stays shuts the face, and limits the growth by assumption. A lack of deposition by the precursor alone, or a window's upper end, is therefore no sign that it's stable. Only bare C atoms and chains become graphite, so any other fragments can jam the face, and delay that by over 100 K."}, {"member": "Ru(CH3)Cp(CO)2", "note": "No temperature can be given in rev-vdW-DF2, r²SCAN+rVV10, optB88-vdW and RPBE. The precursor's carbon has no sink in the model's main runs, so any that stays shuts the face, and limits the growth by assumption. A lack of deposition by the precursor alone, or a window's upper end, is therefore no sign that it's stable. In the other limit, if its carbon can also become graphite with no barrier, which may be too easy, the precursor alone first goes on depositing at 400 °C in rev-vdW-DF2. Only bare C atoms and chains become graphite, so any other fragments can jam the face, and delay that by over 100 K."}, {"member": "Ru(CO)5", "note": "Perhaps lower in optB88-vdW and RPBE. The precursor's carbon has no sink in the model's main runs, so any that stays shuts the face, and limits the growth by assumption. A lack of deposition by the precursor alone, or a window's upper end, is therefore no sign that it's stable. In the other limit, if its carbon can also become graphite with no barrier, which may be too easy, the precursor alone first goes on depositing at 75 °C in rev-vdW-DF2. Only bare C atoms and chains become graphite, so any other fragments can jam the face, and delay that by over 100 K.", "rev-vdW-DF2": 348.0, "r²SCAN+rVV10": 398.0}, {"member": "Ru(EtCp)(dmpd)", "note": "No temperature can be given in rev-vdW-DF2, r²SCAN+rVV10, optB88-vdW and RPBE. The precursor's carbon has no sink in the model's main runs, so any that stays shuts the face, and limits the growth by assumption. A lack of deposition by the precursor alone, or a window's upper end, is therefore no sign that it's stable. In the other limit, if its carbon can also become graphite with no barrier, which may be too easy, the precursor alone first goes on depositing at 250 °C in rev-vdW-DF2. Only bare C atoms and chains become graphite, so any other fragments can jam the face, and delay that by over 100 K."}, {"member": "Ru(EtCp)2", "note": "No temperature can be given in rev-vdW-DF2, r²SCAN+rVV10, optB88-vdW and RPBE. The precursor's carbon has no sink in the model's main runs, so any that stays shuts the face, and limits the growth by assumption. A lack of deposition by the precursor alone, or a window's upper end, is therefore no sign that it's stable. In the other limit, if its carbon can also become graphite with no barrier, which may be too easy, the precursor alone first goes on depositing at 250 °C in rev-vdW-DF2. Only bare C atoms and chains become graphite, so any other fragments can jam the face, and delay that by over 100 K."}, {"member": "Ru(Me-amd)2(CO)2", "note": "No temperature can be given in rev-vdW-DF2, r²SCAN+rVV10, optB88-vdW and RPBE. As the precursor lands, a ligand already lets go of much of its hold on the metal, so its binding includes that, and its first barriers aren't those of the whole molecule. Whether a search finds such a form is partly chance, and can make similar precursors' binding differ by over 2 eV. The precursor's carbon has no sink in the model's main runs, so any that stays shuts the face, and limits the growth by assumption. A lack of deposition by the precursor alone, or a window's upper end, is therefore no sign that it's stable. Only bare C atoms and chains become graphite, so any other fragments can jam the face, and delay that by over 100 K."}, {"member": "Ru(MeCp)2", "note": "No temperature can be given in rev-vdW-DF2, r²SCAN+rVV10, optB88-vdW and RPBE. The precursor's carbon has no sink in the model's main runs, so any that stays shuts the face, and limits the growth by assumption. A lack of deposition by the precursor alone, or a window's upper end, is therefore no sign that it's stable. In the other limit, if its carbon can also become graphite with no barrier, which may be too easy, the precursor alone first goes on depositing at 375 °C in rev-vdW-DF2. Only bare C atoms and chains become graphite, so any other fragments can jam the face, and delay that by over 100 K."}, {"member": "Ru(PF3)5", "note": "None up to 923 K in rev-vdW-DF2 and RPBE.", "r²SCAN+rVV10": 748.0, "optB88-vdW": 648.0}, {"member": "Ru(PhEt)(chd)", "note": "No temperature can be given in rev-vdW-DF2, r²SCAN+rVV10 and RPBE. The precursor's carbon has no sink in the model's main runs, so any that stays shuts the face, and limits the growth by assumption. A lack of deposition by the precursor alone, or a window's upper end, is therefore no sign that it's stable. Only bare C atoms and chains become graphite, so any other fragments can jam the face, and delay that by over 100 K."}, {"member": "Ru(acac)2(CO)2", "note": "No temperature can be given in rev-vdW-DF2, r²SCAN+rVV10, optB88-vdW and RPBE. The precursor's carbon has no sink in the model's main runs, so any that stays shuts the face, and limits the growth by assumption. A lack of deposition by the precursor alone, or a window's upper end, is therefore no sign that it's stable. Only bare C atoms and chains become graphite, so any other fragments can jam the face, and delay that by over 100 K."}, {"member": "Ru(acac)3", "note": "No temperature can be given in rev-vdW-DF2, r²SCAN+rVV10, optB88-vdW and RPBE. The precursor's carbon has no sink in the model's main runs, so any that stays shuts the face, and limits the growth by assumption. A lack of deposition by the precursor alone, or a window's upper end, is therefore no sign that it's stable. Only bare C atoms and chains become graphite, so any other fragments can jam the face, and delay that by over 100 K."}, {"member": "Ru(chd)(CO)3", "note": "The precursor's carbon has no sink in the model's main runs, so any that stays shuts the face, and limits the growth by assumption. A lack of deposition by the precursor alone, or a window's upper end, is therefore no sign that it's stable. In the other limit, if its carbon can also become graphite with no barrier, which may be too easy, the precursor alone first goes on depositing at 100 °C in rev-vdW-DF2. Only bare C atoms and chains become graphite, so any other fragments can jam the face, and delay that by over 100 K.", "optB88-vdW": 348.0}, {"member": "Ru(cod)(CO)3", "note": "No temperature can be given in rev-vdW-DF2, r²SCAN+rVV10 and RPBE. The precursor's carbon has no sink in the model's main runs, so any that stays shuts the face, and limits the growth by assumption. A lack of deposition by the precursor alone, or a window's upper end, is therefore no sign that it's stable. In the other limit, if its carbon can also become graphite with no barrier, which may be too easy, the precursor alone first goes on depositing at 325 °C in rev-vdW-DF2. Only bare C atoms and chains become graphite, so any other fragments can jam the face, and delay that by over 100 K.", "optB88-vdW": 923.0}, {"member": "Ru(cymene)(chd)", "note": "No temperature can be given in rev-vdW-DF2, r²SCAN+rVV10, optB88-vdW and RPBE. The precursor's carbon has no sink in the model's main runs, so any that stays shuts the face, and limits the growth by assumption. A lack of deposition by the precursor alone, or a window's upper end, is therefore no sign that it's stable. In the other limit, if its carbon can also become graphite with no barrier, which may be too easy, the precursor alone first goes on depositing at 250 °C in rev-vdW-DF2. Only bare C atoms and chains become graphite, so any other fragments can jam the face, and delay that by over 100 K."}, {"member": "Ru(cymene)(tmm)", "note": "No temperature can be given in rev-vdW-DF2, r²SCAN+rVV10, optB88-vdW and RPBE. The precursor's carbon has no sink in the model's main runs, so any that stays shuts the face, and limits the growth by assumption. A lack of deposition by the precursor alone, or a window's upper end, is therefore no sign that it's stable. In the other limit, if its carbon can also become graphite with no barrier, which may be too easy, the precursor alone first goes on depositing at 250 °C in rev-vdW-DF2. Only bare C atoms and chains become graphite, so any other fragments can jam the face, and delay that by over 100 K."}, {"member": "Ru(dmbd)(CO)3", "note": "No temperature can be given in RPBE. With shared crowding, 673 K. The precursor's carbon has no sink in the model's main runs, so any that stays shuts the face, and limits the growth by assumption. A lack of deposition by the precursor alone, or a window's upper end, is therefore no sign that it's stable. In the other limit, if its carbon can also become graphite with no barrier, which may be too easy, the precursor alone first goes on depositing at 275 °C in rev-vdW-DF2. Only bare C atoms and chains become graphite, so any other fragments can jam the face, and delay that by over 100 K.", "rev-vdW-DF2": 698.0, "r²SCAN+rVV10": 723.0, "optB88-vdW": 673.0}, {"member": "Ru(dmpd)2", "note": "No temperature can be given in rev-vdW-DF2, r²SCAN+rVV10, optB88-vdW and RPBE. The precursor's carbon has no sink in the model's main runs, so any that stays shuts the face, and limits the growth by assumption. A lack of deposition by the precursor alone, or a window's upper end, is therefore no sign that it's stable. Only bare C atoms and chains become graphite, so any other fragments can jam the face, and delay that by over 100 K."}, {"member": "Ru(hfac)2(CO)2", "note": "No temperature can be given in rev-vdW-DF2, r²SCAN+rVV10, optB88-vdW and RPBE. The precursor's carbon has no sink in the model's main runs, so any that stays shuts the face, and limits the growth by assumption. A lack of deposition by the precursor alone, or a window's upper end, is therefore no sign that it's stable. In the other limit, if its carbon can also become graphite with no barrier, which may be too easy, the precursor alone still stops up to 650 °C in rev-vdW-DF2. Other residues, or fragments that don't reach bare C, can still shut the face, so that is no sign of stability either."}, {"member": "Ru(tmm)(CO)3", "note": "No temperature can be given in RPBE. With shared crowding, 598 K. The precursor's carbon has no sink in the model's main runs, so any that stays shuts the face, and limits the growth by assumption. A lack of deposition by the precursor alone, or a window's upper end, is therefore no sign that it's stable. Only bare C atoms and chains become graphite, so any other fragments can jam the face, and delay that by over 100 K.", "r²SCAN+rVV10": 648.0, "optB88-vdW": 598.0}, {"member": "Ru3(CO)12", "note": "Perhaps lower in RPBE. The precursor's carbon has no sink in the model's main runs, so any that stays shuts the face, and limits the growth by assumption. A lack of deposition by the precursor alone, or a window's upper end, is therefore no sign that it's stable. In the other limit, if its carbon can also become graphite with no barrier, which may be too easy, the precursor alone first goes on depositing at 100 °C in rev-vdW-DF2. Only bare C atoms and chains become graphite, so any other fragments can jam the face, and delay that by over 100 K.", "r²SCAN+rVV10": 398.0, "optB88-vdW": 348.0}, {"member": "RuCl4", "note": "RuCl3 (which is assumed to be as volatile as RuI3) leaves as fast as its vapour pressure in the model allows at 400 to 575 °C in rev-vdW-DF2; 350 to 600 °C in r²SCAN+rVV10; 425 to 625 °C in optB88-vdW. That rate is an upper bound, and the pressure can be several powers of ten off, so any etching, onset or end of growth there is unsure. Each functional takes free RuCl4 at its own lowest spin, with 0 unpaired electrons in rev-vdW-DF2, but 4 in r²SCAN+rVV10. On the face they all began from rev-vdW-DF2's spin, so one that favours another may bind it too weakly, by up to several tenths of an eV.", "rev-vdW-DF2": 498.0, "r²SCAN+rVV10": 573.0, "optB88-vdW": 498.0, "RPBE": 698.0}, {"member": "RuCp2", "note": "No temperature can be given in rev-vdW-DF2, r²SCAN+rVV10, optB88-vdW and RPBE. The precursor's carbon has no sink in the model's main runs, so any that stays shuts the face, and limits the growth by assumption. A lack of deposition by the precursor alone, or a window's upper end, is therefore no sign that it's stable. In the other limit, if its carbon can also become graphite with no barrier, which may be too easy, the precursor alone first goes on depositing at 375 °C in rev-vdW-DF2. Only bare C atoms and chains become graphite, so any other fragments can jam the face, and delay that by over 100 K."}, {"member": "RuF5", "note": "None up to 923 K in rev-vdW-DF2, r²SCAN+rVV10, optB88-vdW and RPBE. RuF4 (which is assumed to be as volatile as RhF4) leaves as fast as its vapour pressure in the model allows at 150 °C in optB88-vdW. That rate is an upper bound, and the pressure can be several powers of ten off, so any etching, onset or end of growth there is unsure."}, {"member": "RuH2(PF3)4", "note": "None up to 923 K in RPBE. Perhaps lower in rev-vdW-DF2, r²SCAN+rVV10 and optB88-vdW."}, {"member": "RuO4", "note": "None up to 923 K in rev-vdW-DF2 and RPBE. RuO3 leaves as fast as its vapour pressure in the model allows at 425 to 650 °C in rev-vdW-DF2; 625 to 650 °C in r²SCAN+rVV10; 450 to 650 °C in optB88-vdW. That rate is an upper bound, and the pressure can be several powers of ten off, so any etching, onset or end of growth there is unsure.", "r²SCAN+rVV10": 823.0, "optB88-vdW": 898.0}, {"member": "RuOF4", "note": "None up to 923 K in rev-vdW-DF2, r²SCAN+rVV10, optB88-vdW and RPBE. Its outcome depends on steps whose tops weren't found. That rate is an upper bound, and the pressure can be several powers of ten off, so any etching, onset or end of growth there is unsure."}, {"member": "[RuCl2(CO)3]2", "note": "The precursor's carbon has no sink in the model's main runs, so any that stays shuts the face, and limits the growth by assumption. A lack of deposition by the precursor alone, or a window's upper end, is therefore no sign that it's stable. Only bare C atoms and chains become graphite, so any other fragments can jam the face, and delay that by over 100 K. RuCl3 (which is assumed to be as volatile as RuI3) leaves as fast as its vapour pressure in the model allows at 425 to 475 °C in rev-vdW-DF2; 375 to 550 °C in r²SCAN+rVV10; 425 to 525 °C in optB88-vdW. That rate is an upper bound, and the pressure can be several powers of ten off, so any etching, onset or end of growth there is unsure.", "rev-vdW-DF2": 573.0, "optB88-vdW": 598.0}]}, {"quantity": "the lowest temperature at which one dose of the precursor by itself leaves a C atom a nm² in broken ligands, in K", "methods_and_checks": ["Our own mean-field simulations of thermal ALD on one face of the film, every 25 °C from 50 to 650 °C, with rate constants from plane-wave DFT: rev-vdW-DF2's structures and vibrations, and each functional's single points. Doses are 10 Pa of the precursor for 2 s and 100 Pa of each co-reactant for 10 s. optB88-vdW is close kin to rev-vdW-DF2, and RPBE has no dispersion, which can give a molecule a false barrier to landing. The model has only the film's own surface and buries free carbon only where a quantity says so, so it can miss the decomposition that ends a real window. It assumes that by-products never return, so that an uphill cycle can run, that a dose of Si or B limits itself, and that just one layer of a compound film can react in a cycle, and mixes freely. It also assumes that H and a co-reactant's own species don't crowd the precursor's, though in DFT's layers they do. Many windows rest on that, so a note gives rev-vdW-DF2's value with shared crowding where it differs. Each cycle has its own list of steps, whose choice can change a carbon-bearing precursor's growth hundreds of times, and decide whether there is any. A full layer can jam, since a step's products need their whole size in it, which can give a false lack of growth. Growth counts as the film's where it's near its composition, the precursor doesn't go on depositing with its residues, and no one foreign solid stays favoured, with over one atom a nm² of its foreign elements on the face, through all the doses (in unlimited growth, the precursor's) of the last cycle, or of most of the last ones where they swing. One usually is after some dose, so a real film may be impure. Growth doesn't count as self-limited where a longer dose of the precursor, or of a co-reactant with Al or Zn, was found to raise the deposit steeply, to several layers. All four functionals put every checked deposition from a halide, a carbonyl or RuO4 too far uphill, by about half of its enthalpy's mean size, so a lack of growth, or etching, may be false even where they agree. This model missed our pass mark against published processes (70% of each outcome right, and temperatures within 50 K, better than guessing their median and 75% in order). So did an earlier version, whose cases guided its changes. It ran at its own doses, on flat faces, and is fitted to no case, but wasn't built blind to any. Growth counted, self-limited or not, at any temperature that the paper tried, unless one foreign solid stayed favoured. The figures are rev-vdW-DF2's. Its new cases are too few for a pass. Of 6 processes that grew the metal, it grew it in 3, but all of those are just old cases with one more dose. In 6 that grew an oxide or a nitride, it grew no metal, but nothing else either. For 7 precursors, its temperatures of decomposition were a mean 219 K from the published ones (42% of the absolute temperature; +162 K with its sign), or 120 K (23%; +40 K) if their carbon can become graphite, against 85 K for guessing their median. Many of the published ones are only upper bounds, and one is disputed. On the old cases, which are no test of the changes, it grew the metal in 19 of the 24 that did (RPBE in 4, and rev-vdW-DF2 in 2 if every adsorbate crowds every other), and wrongly in 3 of the 11 that didn't. It was off by 78 K (16%; +58 K) in 18 lowest reported temperatures of growth, against 47 K for guessing, and by 267 K (50%; +255 K) in 8 of decomposition, or 126 K (24%; +37 K) with graphite, against 86 K. Temperatures outside 50 to 650 °C count as those ends, and without graphite 9 of the 15 precursors didn't decompose below 650 °C. Most of the processes that grew the metal burn the ligands of Ru, Rh or Ir, and none confirms the model's growth from a chloride, or of a silicide or an aluminide. The model also missed our pass mark on published processes for Co, Cu, Ni, Pt, W and four nitrides, with no silicide or aluminide among them. They were listed beforehand, but the model was then changed after runs on closely related cycles, and a few weren't calculated. In rev-vdW-DF2 it grew the metal in 13 of 15 that did (7 if every adsorbate crowds every other, and 4 in RPBE), though two of those were only a Cu precursor's own decomposition. The count stayed at 13 until more of nitrogen's steps were added, which made it 14, but that came after these results had been seen, so the gain is no test. It grew the metal in just 2 of 12 more that had been set aside as poorer tests. It grew a conducting nitride in 2 of 10 that did, and only from 450 °C. Of 28 that gave an oxide, another nitride or nothing, it wrongly grew the conductor in 11 (4 with that crowding), and nothing in 14. With O₂ or O₃ as the only co-reactant, all 12 processes of Co, Cu, Ni and W really gave oxides, but it gave the metal in 7. It was off by a mean 122 K (23% of the absolute temperature; +89 K with its sign) in 11 lowest reported temperatures of growth, most of all on the nitrides, against 79 K for guessing their median. In 11 temperatures of decomposition, many only bounds and none on Cu or Ni, it was off by 264 K (51%; +264 K), or 135 K (26%; +84 K) with graphite, against 66 K. Those figures count as 650 °C the 2 that didn't grow below that, and the 7 that didn't decompose (1 with graphite)."], "members": [{"member": "Ru(C2H5)Cp(CO)2", "note": "Perhaps lower in rev-vdW-DF2, r²SCAN+rVV10, optB88-vdW and RPBE. The precursor's carbon has no sink in the model's main runs, so any that stays shuts the face, and limits the growth by assumption. A lack of deposition by the precursor alone, or a window's upper end, is therefore no sign that it's stable. In the other limit, if its carbon can also become graphite with no barrier, which may be too easy, the precursor alone first goes on depositing at 375 °C in rev-vdW-DF2. Only bare C atoms and chains become graphite, so any other fragments can jam the face, and delay that by over 100 K."}, {"member": "Ru(C6H6)(chd)", "note": "None up to 923 K in RPBE. Perhaps lower in rev-vdW-DF2, r²SCAN+rVV10 and optB88-vdW. The precursor's carbon has no sink in the model's main runs, so any that stays shuts the face, and limits the growth by assumption. A lack of deposition by the precursor alone, or a window's upper end, is therefore no sign that it's stable. In the other limit, if its carbon can also become graphite with no barrier, which may be too easy, the precursor alone first goes on depositing at 50 °C in rev-vdW-DF2. Only bare C atoms and chains become graphite, so any other fragments can jam the face, and delay that by over 100 K."}, {"member": "Ru(C6H6)(tmm)", "note": "None up to 923 K in RPBE. Perhaps lower in rev-vdW-DF2, r²SCAN+rVV10 and optB88-vdW. The precursor's carbon has no sink in the model's main runs, so any that stays shuts the face, and limits the growth by assumption. A lack of deposition by the precursor alone, or a window's upper end, is therefore no sign that it's stable. In the other limit, if its carbon can also become graphite with no barrier, which may be too easy, the precursor alone first goes on depositing at 275 °C in rev-vdW-DF2. Only bare C atoms and chains become graphite, so any other fragments can jam the face, and delay that by over 100 K."}, {"member": "Ru(CH2CHCH2)2(cod)", "note": "None up to 923 K in RPBE. Perhaps lower in rev-vdW-DF2, r²SCAN+rVV10 and optB88-vdW. The precursor's carbon has no sink in the model's main runs, so any that stays shuts the face, and limits the growth by assumption. A lack of deposition by the precursor alone, or a window's upper end, is therefore no sign that it's stable. In the other limit, if its carbon can also become graphite with no barrier, which may be too easy, the precursor alone first goes on depositing at 350 °C in rev-vdW-DF2. Only bare C atoms and chains become graphite, so any other fragments can jam the face, and delay that by over 100 K."}, {"member": "Ru(CH2CHCHCH2)(CO)3", "note": "Perhaps lower in rev-vdW-DF2, r²SCAN+rVV10, optB88-vdW and RPBE. As the precursor lands, a ligand already lets go of much of its hold on the metal, so its binding includes that, and its first barriers aren't those of the whole molecule. Whether a search finds such a form is partly chance, and can make similar precursors' binding differ by over 2 eV. The precursor's carbon has no sink in the model's main runs, so any that stays shuts the face, and limits the growth by assumption. A lack of deposition by the precursor alone, or a window's upper end, is therefore no sign that it's stable. In the other limit, if its carbon can also become graphite with no barrier, which may be too easy, the precursor alone first goes on depositing at 250 °C in rev-vdW-DF2. Only bare C atoms and chains become graphite, so any other fragments can jam the face, and delay that by over 100 K."}, {"member": "Ru(CH2CHCHCH2)(PhEt)", "note": "Perhaps lower in rev-vdW-DF2, r²SCAN+rVV10, optB88-vdW and RPBE. As the precursor lands, a ligand already lets go of much of its hold on the metal, so its binding includes that, and its first barriers aren't those of the whole molecule. Whether a search finds such a form is partly chance, and can make similar precursors' binding differ by over 2 eV. The precursor's carbon has no sink in the model's main runs, so any that stays shuts the face, and limits the growth by assumption. A lack of deposition by the precursor alone, or a window's upper end, is therefore no sign that it's stable. Only bare C atoms and chains become graphite, so any other fragments can jam the face, and delay that by over 100 K."}, {"member": "Ru(CH3)Cp(CO)2", "note": "Perhaps lower in rev-vdW-DF2, r²SCAN+rVV10, optB88-vdW and RPBE. The precursor's carbon has no sink in the model's main runs, so any that stays shuts the face, and limits the growth by assumption. A lack of deposition by the precursor alone, or a window's upper end, is therefore no sign that it's stable. In the other limit, if its carbon can also become graphite with no barrier, which may be too easy, the precursor alone first goes on depositing at 400 °C in rev-vdW-DF2. Only bare C atoms and chains become graphite, so any other fragments can jam the face, and delay that by over 100 K."}, {"member": "Ru(CO)5", "note": "None up to 923 K in RPBE. The precursor's carbon has no sink in the model's main runs, so any that stays shuts the face, and limits the growth by assumption. A lack of deposition by the precursor alone, or a window's upper end, is therefore no sign that it's stable. In the other limit, if its carbon can also become graphite with no barrier, which may be too easy, the precursor alone first goes on depositing at 75 °C in rev-vdW-DF2. Only bare C atoms and chains become graphite, so any other fragments can jam the face, and delay that by over 100 K.", "rev-vdW-DF2": 848.0, "r²SCAN+rVV10": 898.0, "optB88-vdW": 848.0}, {"member": "Ru(EtCp)(dmpd)", "note": "None up to 923 K in RPBE. Perhaps lower in rev-vdW-DF2, r²SCAN+rVV10 and optB88-vdW. The precursor's carbon has no sink in the model's main runs, so any that stays shuts the face, and limits the growth by assumption. A lack of deposition by the precursor alone, or a window's upper end, is therefore no sign that it's stable. In the other limit, if its carbon can also become graphite with no barrier, which may be too easy, the precursor alone first goes on depositing at 250 °C in rev-vdW-DF2. Only bare C atoms and chains become graphite, so any other fragments can jam the face, and delay that by over 100 K."}, {"member": "Ru(EtCp)2", "note": "None up to 923 K in RPBE. Perhaps lower in rev-vdW-DF2, r²SCAN+rVV10 and optB88-vdW. The precursor's carbon has no sink in the model's main runs, so any that stays shuts the face, and limits the growth by assumption. A lack of deposition by the precursor alone, or a window's upper end, is therefore no sign that it's stable. In the other limit, if its carbon can also become graphite with no barrier, which may be too easy, the precursor alone first goes on depositing at 250 °C in rev-vdW-DF2. Only bare C atoms and chains become graphite, so any other fragments can jam the face, and delay that by over 100 K."}, {"member": "Ru(Me-amd)2(CO)2", "note": "Perhaps lower in rev-vdW-DF2, r²SCAN+rVV10, optB88-vdW and RPBE. As the precursor lands, a ligand already lets go of much of its hold on the metal, so its binding includes that, and its first barriers aren't those of the whole molecule. Whether a search finds such a form is partly chance, and can make similar precursors' binding differ by over 2 eV. The precursor's carbon has no sink in the model's main runs, so any that stays shuts the face, and limits the growth by assumption. A lack of deposition by the precursor alone, or a window's upper end, is therefore no sign that it's stable. Only bare C atoms and chains become graphite, so any other fragments can jam the face, and delay that by over 100 K."}, {"member": "Ru(MeCp)2", "note": "None up to 923 K in RPBE. Perhaps lower in rev-vdW-DF2, r²SCAN+rVV10 and optB88-vdW. The precursor's carbon has no sink in the model's main runs, so any that stays shuts the face, and limits the growth by assumption. A lack of deposition by the precursor alone, or a window's upper end, is therefore no sign that it's stable. In the other limit, if its carbon can also become graphite with no barrier, which may be too easy, the precursor alone first goes on depositing at 375 °C in rev-vdW-DF2. Only bare C atoms and chains become graphite, so any other fragments can jam the face, and delay that by over 100 K."}, {"member": "Ru(PhEt)(chd)", "note": "None up to 923 K in RPBE. Perhaps lower in rev-vdW-DF2, r²SCAN+rVV10 and optB88-vdW. The precursor's carbon has no sink in the model's main runs, so any that stays shuts the face, and limits the growth by assumption. A lack of deposition by the precursor alone, or a window's upper end, is therefore no sign that it's stable. Only bare C atoms and chains become graphite, so any other fragments can jam the face, and delay that by over 100 K."}, {"member": "Ru(acac)2(CO)2", "note": "None up to 923 K in RPBE. Perhaps lower in rev-vdW-DF2, r²SCAN+rVV10 and optB88-vdW. The precursor's carbon has no sink in the model's main runs, so any that stays shuts the face, and limits the growth by assumption. A lack of deposition by the precursor alone, or a window's upper end, is therefore no sign that it's stable. Only bare C atoms and chains become graphite, so any other fragments can jam the face, and delay that by over 100 K."}, {"member": "Ru(acac)3", "note": "None up to 923 K in RPBE. Perhaps lower in rev-vdW-DF2, r²SCAN+rVV10 and optB88-vdW. The precursor's carbon has no sink in the model's main runs, so any that stays shuts the face, and limits the growth by assumption. A lack of deposition by the precursor alone, or a window's upper end, is therefore no sign that it's stable. Only bare C atoms and chains become graphite, so any other fragments can jam the face, and delay that by over 100 K."}, {"member": "Ru(chd)(CO)3", "note": "The precursor's carbon has no sink in the model's main runs, so any that stays shuts the face, and limits the growth by assumption. A lack of deposition by the precursor alone, or a window's upper end, is therefore no sign that it's stable. In the other limit, if its carbon can also become graphite with no barrier, which may be too easy, the precursor alone first goes on depositing at 100 °C in rev-vdW-DF2. Only bare C atoms and chains become graphite, so any other fragments can jam the face, and delay that by over 100 K.", "rev-vdW-DF2": 598.0, "optB88-vdW": 573.0}, {"member": "Ru(cod)(CO)3", "note": "Perhaps lower in rev-vdW-DF2, r²SCAN+rVV10, optB88-vdW and RPBE. The precursor's carbon has no sink in the model's main runs, so any that stays shuts the face, and limits the growth by assumption. A lack of deposition by the precursor alone, or a window's upper end, is therefore no sign that it's stable. In the other limit, if its carbon can also become graphite with no barrier, which may be too easy, the precursor alone first goes on depositing at 325 °C in rev-vdW-DF2. Only bare C atoms and chains become graphite, so any other fragments can jam the face, and delay that by over 100 K."}, {"member": "Ru(cymene)(chd)", "note": "None up to 923 K in RPBE. Perhaps lower in rev-vdW-DF2, r²SCAN+rVV10 and optB88-vdW. The precursor's carbon has no sink in the model's main runs, so any that stays shuts the face, and limits the growth by assumption. A lack of deposition by the precursor alone, or a window's upper end, is therefore no sign that it's stable. In the other limit, if its carbon can also become graphite with no barrier, which may be too easy, the precursor alone first goes on depositing at 250 °C in rev-vdW-DF2. Only bare C atoms and chains become graphite, so any other fragments can jam the face, and delay that by over 100 K."}, {"member": "Ru(cymene)(tmm)", "note": "None up to 923 K in RPBE. Perhaps lower in rev-vdW-DF2, r²SCAN+rVV10 and optB88-vdW. The precursor's carbon has no sink in the model's main runs, so any that stays shuts the face, and limits the growth by assumption. A lack of deposition by the precursor alone, or a window's upper end, is therefore no sign that it's stable. In the other limit, if its carbon can also become graphite with no barrier, which may be too easy, the precursor alone first goes on depositing at 250 °C in rev-vdW-DF2. Only bare C atoms and chains become graphite, so any other fragments can jam the face, and delay that by over 100 K."}, {"member": "Ru(dmbd)(CO)3", "note": "Perhaps lower in rev-vdW-DF2, r²SCAN+rVV10, optB88-vdW and RPBE. The precursor's carbon has no sink in the model's main runs, so any that stays shuts the face, and limits the growth by assumption. A lack of deposition by the precursor alone, or a window's upper end, is therefore no sign that it's stable. In the other limit, if its carbon can also become graphite with no barrier, which may be too easy, the precursor alone first goes on depositing at 275 °C in rev-vdW-DF2. Only bare C atoms and chains become graphite, so any other fragments can jam the face, and delay that by over 100 K."}, {"member": "Ru(dmpd)2", "note": "None up to 923 K in RPBE. Perhaps lower in rev-vdW-DF2, r²SCAN+rVV10 and optB88-vdW. The precursor's carbon has no sink in the model's main runs, so any that stays shuts the face, and limits the growth by assumption. A lack of deposition by the precursor alone, or a window's upper end, is therefore no sign that it's stable. Only bare C atoms and chains become graphite, so any other fragments can jam the face, and delay that by over 100 K."}, {"member": "Ru(hfac)2(CO)2", "note": "None up to 923 K in RPBE. Perhaps lower in optB88-vdW. The precursor's carbon has no sink in the model's main runs, so any that stays shuts the face, and limits the growth by assumption. A lack of deposition by the precursor alone, or a window's upper end, is therefore no sign that it's stable. In the other limit, if its carbon can also become graphite with no barrier, which may be too easy, the precursor alone still stops up to 650 °C in rev-vdW-DF2. Other residues, or fragments that don't reach bare C, can still shut the face, so that is no sign of stability either.", "rev-vdW-DF2": 348.0}, {"member": "Ru(tmm)(CO)3", "note": "Perhaps lower in rev-vdW-DF2, r²SCAN+rVV10, optB88-vdW and RPBE. The precursor's carbon has no sink in the model's main runs, so any that stays shuts the face, and limits the growth by assumption. A lack of deposition by the precursor alone, or a window's upper end, is therefore no sign that it's stable. Only bare C atoms and chains become graphite, so any other fragments can jam the face, and delay that by over 100 K."}, {"member": "Ru3(CO)12", "note": "None up to 923 K in RPBE. The precursor's carbon has no sink in the model's main runs, so any that stays shuts the face, and limits the growth by assumption. A lack of deposition by the precursor alone, or a window's upper end, is therefore no sign that it's stable. In the other limit, if its carbon can also become graphite with no barrier, which may be too easy, the precursor alone first goes on depositing at 100 °C in rev-vdW-DF2. Only bare C atoms and chains become graphite, so any other fragments can jam the face, and delay that by over 100 K.", "rev-vdW-DF2": 848.0, "r²SCAN+rVV10": 898.0, "optB88-vdW": 848.0}, {"member": "RuCp2", "note": "None up to 923 K in RPBE. Perhaps lower in rev-vdW-DF2, r²SCAN+rVV10 and optB88-vdW. The precursor's carbon has no sink in the model's main runs, so any that stays shuts the face, and limits the growth by assumption. A lack of deposition by the precursor alone, or a window's upper end, is therefore no sign that it's stable. In the other limit, if its carbon can also become graphite with no barrier, which may be too easy, the precursor alone first goes on depositing at 375 °C in rev-vdW-DF2. Only bare C atoms and chains become graphite, so any other fragments can jam the face, and delay that by over 100 K."}, {"member": "[RuCl2(CO)3]2", "note": "None up to 923 K in rev-vdW-DF2, r²SCAN+rVV10, optB88-vdW and RPBE. The precursor's carbon has no sink in the model's main runs, so any that stays shuts the face, and limits the growth by assumption. A lack of deposition by the precursor alone, or a window's upper end, is therefore no sign that it's stable. Only bare C atoms and chains become graphite, so any other fragments can jam the face, and delay that by over 100 K. RuCl3 (which is assumed to be as volatile as RuI3) leaves as fast as its vapour pressure in the model allows at 425 to 475 °C in rev-vdW-DF2; 375 to 550 °C in r²SCAN+rVV10; 425 to 525 °C in optB88-vdW. That rate is an upper bound, and the pressure can be several powers of ten off, so any etching, onset or end of growth there is unsure."}]}, {"quantity": "the lowest temperature at which the precursor by itself goes on depositing if its carbon can also become graphite with no barrier, in K", "methods_and_checks": ["Our own mean-field simulations of thermal ALD on one face of the film, every 25 °C from 50 to 650 °C, with rate constants from plane-wave DFT: rev-vdW-DF2's structures and vibrations, and each functional's single points. Doses are 10 Pa of the precursor for 2 s and 100 Pa of each co-reactant for 10 s. optB88-vdW is close kin to rev-vdW-DF2, and RPBE has no dispersion, which can give a molecule a false barrier to landing. The model has only the film's own surface and buries free carbon only where a quantity says so, so it can miss the decomposition that ends a real window. It assumes that by-products never return, so that an uphill cycle can run, that a dose of Si or B limits itself, and that just one layer of a compound film can react in a cycle, and mixes freely. It also assumes that H and a co-reactant's own species don't crowd the precursor's, though in DFT's layers they do. Many windows rest on that, so a note gives rev-vdW-DF2's value with shared crowding where it differs. Each cycle has its own list of steps, whose choice can change a carbon-bearing precursor's growth hundreds of times, and decide whether there is any. A full layer can jam, since a step's products need their whole size in it, which can give a false lack of growth. Growth counts as the film's where it's near its composition, the precursor doesn't go on depositing with its residues, and no one foreign solid stays favoured, with over one atom a nm² of its foreign elements on the face, through all the doses (in unlimited growth, the precursor's) of the last cycle, or of most of the last ones where they swing. One usually is after some dose, so a real film may be impure. Growth doesn't count as self-limited where a longer dose of the precursor, or of a co-reactant with Al or Zn, was found to raise the deposit steeply, to several layers. All four functionals put every checked deposition from a halide, a carbonyl or RuO4 too far uphill, by about half of its enthalpy's mean size, so a lack of growth, or etching, may be false even where they agree. This model missed our pass mark against published processes (70% of each outcome right, and temperatures within 50 K, better than guessing their median and 75% in order). So did an earlier version, whose cases guided its changes. It ran at its own doses, on flat faces, and is fitted to no case, but wasn't built blind to any. Growth counted, self-limited or not, at any temperature that the paper tried, unless one foreign solid stayed favoured. The figures are rev-vdW-DF2's. Its new cases are too few for a pass. Of 6 processes that grew the metal, it grew it in 3, but all of those are just old cases with one more dose. In 6 that grew an oxide or a nitride, it grew no metal, but nothing else either. For 7 precursors, its temperatures of decomposition were a mean 219 K from the published ones (42% of the absolute temperature; +162 K with its sign), or 120 K (23%; +40 K) if their carbon can become graphite, against 85 K for guessing their median. Many of the published ones are only upper bounds, and one is disputed. On the old cases, which are no test of the changes, it grew the metal in 19 of the 24 that did (RPBE in 4, and rev-vdW-DF2 in 2 if every adsorbate crowds every other), and wrongly in 3 of the 11 that didn't. It was off by 78 K (16%; +58 K) in 18 lowest reported temperatures of growth, against 47 K for guessing, and by 267 K (50%; +255 K) in 8 of decomposition, or 126 K (24%; +37 K) with graphite, against 86 K. Temperatures outside 50 to 650 °C count as those ends, and without graphite 9 of the 15 precursors didn't decompose below 650 °C. Most of the processes that grew the metal burn the ligands of Ru, Rh or Ir, and none confirms the model's growth from a chloride, or of a silicide or an aluminide. The model also missed our pass mark on published processes for Co, Cu, Ni, Pt, W and four nitrides, with no silicide or aluminide among them. They were listed beforehand, but the model was then changed after runs on closely related cycles, and a few weren't calculated. In rev-vdW-DF2 it grew the metal in 13 of 15 that did (7 if every adsorbate crowds every other, and 4 in RPBE), though two of those were only a Cu precursor's own decomposition. The count stayed at 13 until more of nitrogen's steps were added, which made it 14, but that came after these results had been seen, so the gain is no test. It grew the metal in just 2 of 12 more that had been set aside as poorer tests. It grew a conducting nitride in 2 of 10 that did, and only from 450 °C. Of 28 that gave an oxide, another nitride or nothing, it wrongly grew the conductor in 11 (4 with that crowding), and nothing in 14. With O₂ or O₃ as the only co-reactant, all 12 processes of Co, Cu, Ni and W really gave oxides, but it gave the metal in 7. It was off by a mean 122 K (23% of the absolute temperature; +89 K with its sign) in 11 lowest reported temperatures of growth, most of all on the nitrides, against 79 K for guessing their median. In 11 temperatures of decomposition, many only bounds and none on Cu or Ni, it was off by 264 K (51%; +264 K), or 135 K (26%; +84 K) with graphite, against 66 K. Those figures count as 650 °C the 2 that didn't grow below that, and the 7 that didn't decompose (1 with graphite)."], "members": [{"member": "Ru(C2H5)Cp(CO)2", "note": "The precursor's carbon has no sink in the model's main runs, so any that stays shuts the face, and limits the growth by assumption. A lack of deposition by the precursor alone, or a window's upper end, is therefore no sign that it's stable. In the other limit, if its carbon can also become graphite with no barrier, which may be too easy, the precursor alone first goes on depositing at 375 °C in rev-vdW-DF2. Only bare C atoms and chains become graphite, so any other fragments can jam the face, and delay that by over 100 K.", "rev-vdW-DF2": 648.0, "r²SCAN+rVV10": 673.0, "RPBE": 573.0}, {"member": "Ru(C6H6)(chd)", "note": "No temperature can be given in RPBE. Perhaps lower in rev-vdW-DF2, r²SCAN+rVV10 and optB88-vdW. The precursor's carbon has no sink in the model's main runs, so any that stays shuts the face, and limits the growth by assumption. A lack of deposition by the precursor alone, or a window's upper end, is therefore no sign that it's stable. In the other limit, if its carbon can also become graphite with no barrier, which may be too easy, the precursor alone first goes on depositing at 50 °C in rev-vdW-DF2. Only bare C atoms and chains become graphite, so any other fragments can jam the face, and delay that by over 100 K."}, {"member": "Ru(C6H6)(tmm)", "note": "No temperature can be given in RPBE. The precursor's carbon has no sink in the model's main runs, so any that stays shuts the face, and limits the growth by assumption. A lack of deposition by the precursor alone, or a window's upper end, is therefore no sign that it's stable. In the other limit, if its carbon can also become graphite with no barrier, which may be too easy, the precursor alone first goes on depositing at 275 °C in rev-vdW-DF2. Only bare C atoms and chains become graphite, so any other fragments can jam the face, and delay that by over 100 K.", "rev-vdW-DF2": 548.0, "r²SCAN+rVV10": 523.0, "optB88-vdW": 548.0}, {"member": "Ru(CH2CHCH2)2(cod)", "note": "No temperature can be given in RPBE. The precursor's carbon has no sink in the model's main runs, so any that stays shuts the face, and limits the growth by assumption. A lack of deposition by the precursor alone, or a window's upper end, is therefore no sign that it's stable. In the other limit, if its carbon can also become graphite with no barrier, which may be too easy, the precursor alone first goes on depositing at 350 °C in rev-vdW-DF2. Only bare C atoms and chains become graphite, so any other fragments can jam the face, and delay that by over 100 K.", "r²SCAN+rVV10": 648.0, "optB88-vdW": 598.0}, {"member": "Ru(CH2CHCHCH2)(CO)3", "note": "As the precursor lands, a ligand already lets go of much of its hold on the metal, so its binding includes that, and its first barriers aren't those of the whole molecule. Whether a search finds such a form is partly chance, and can make similar precursors' binding differ by over 2 eV. The precursor's carbon has no sink in the model's main runs, so any that stays shuts the face, and limits the growth by assumption. A lack of deposition by the precursor alone, or a window's upper end, is therefore no sign that it's stable. In the other limit, if its carbon can also become graphite with no barrier, which may be too easy, the precursor alone first goes on depositing at 250 °C in rev-vdW-DF2. Only bare C atoms and chains become graphite, so any other fragments can jam the face, and delay that by over 100 K.", "rev-vdW-DF2": 523.0, "r²SCAN+rVV10": 523.0, "optB88-vdW": 523.0, "RPBE": 448.0}, {"member": "Ru(CH2CHCHCH2)(PhEt)", "note": "As the precursor lands, a ligand already lets go of much of its hold on the metal, so its binding includes that, and its first barriers aren't those of the whole molecule. Whether a search finds such a form is partly chance, and can make similar precursors' binding differ by over 2 eV. The precursor's carbon has no sink in the model's main runs, so any that stays shuts the face, and limits the growth by assumption. A lack of deposition by the precursor alone, or a window's upper end, is therefore no sign that it's stable. Only bare C atoms and chains become graphite, so any other fragments can jam the face, and delay that by over 100 K.", "rev-vdW-DF2": 473.0, "r²SCAN+rVV10": 498.0, "optB88-vdW": 523.0, "RPBE": 448.0}, {"member": "Ru(CH3)Cp(CO)2", "note": "With shared crowding, 648 K. The precursor's carbon has no sink in the model's main runs, so any that stays shuts the face, and limits the growth by assumption. A lack of deposition by the precursor alone, or a window's upper end, is therefore no sign that it's stable. In the other limit, if its carbon can also become graphite with no barrier, which may be too easy, the precursor alone first goes on depositing at 400 °C in rev-vdW-DF2. Only bare C atoms and chains become graphite, so any other fragments can jam the face, and delay that by over 100 K.", "rev-vdW-DF2": 673.0, "r²SCAN+rVV10": 723.0, "optB88-vdW": 673.0, "RPBE": 573.0}, {"member": "Ru(CO)5", "note": "Perhaps lower in optB88-vdW and RPBE. The precursor's carbon has no sink in the model's main runs, so any that stays shuts the face, and limits the growth by assumption. A lack of deposition by the precursor alone, or a window's upper end, is therefore no sign that it's stable. In the other limit, if its carbon can also become graphite with no barrier, which may be too easy, the precursor alone first goes on depositing at 75 °C in rev-vdW-DF2. Only bare C atoms and chains become graphite, so any other fragments can jam the face, and delay that by over 100 K.", "rev-vdW-DF2": 348.0, "r²SCAN+rVV10": 398.0}, {"member": "Ru(EtCp)(dmpd)", "note": "No temperature can be given in RPBE. The precursor's carbon has no sink in the model's main runs, so any that stays shuts the face, and limits the growth by assumption. A lack of deposition by the precursor alone, or a window's upper end, is therefore no sign that it's stable. In the other limit, if its carbon can also become graphite with no barrier, which may be too easy, the precursor alone first goes on depositing at 250 °C in rev-vdW-DF2. Only bare C atoms and chains become graphite, so any other fragments can jam the face, and delay that by over 100 K.", "rev-vdW-DF2": 523.0, "r²SCAN+rVV10": 548.0, "optB88-vdW": 523.0}, {"member": "Ru(EtCp)2", "note": "No temperature can be given in RPBE. With shared crowding, 548 K. The precursor's carbon has no sink in the model's main runs, so any that stays shuts the face, and limits the growth by assumption. A lack of deposition by the precursor alone, or a window's upper end, is therefore no sign that it's stable. In the other limit, if its carbon can also become graphite with no barrier, which may be too easy, the precursor alone first goes on depositing at 250 °C in rev-vdW-DF2. Only bare C atoms and chains become graphite, so any other fragments can jam the face, and delay that by over 100 K.", "rev-vdW-DF2": 523.0, "r²SCAN+rVV10": 523.0, "optB88-vdW": 523.0}, {"member": "Ru(Me-amd)2(CO)2", "note": "No temperature can be given in RPBE. As the precursor lands, a ligand already lets go of much of its hold on the metal, so its binding includes that, and its first barriers aren't those of the whole molecule. Whether a search finds such a form is partly chance, and can make similar precursors' binding differ by over 2 eV. The precursor's carbon has no sink in the model's main runs, so any that stays shuts the face, and limits the growth by assumption. A lack of deposition by the precursor alone, or a window's upper end, is therefore no sign that it's stable. Only bare C atoms and chains become graphite, so any other fragments can jam the face, and delay that by over 100 K.", "rev-vdW-DF2": 448.0, "r²SCAN+rVV10": 473.0, "optB88-vdW": 448.0}, {"member": "Ru(MeCp)2", "note": "No temperature can be given in RPBE. The precursor's carbon has no sink in the model's main runs, so any that stays shuts the face, and limits the growth by assumption. A lack of deposition by the precursor alone, or a window's upper end, is therefore no sign that it's stable. In the other limit, if its carbon can also become graphite with no barrier, which may be too easy, the precursor alone first goes on depositing at 375 °C in rev-vdW-DF2. Only bare C atoms and chains become graphite, so any other fragments can jam the face, and delay that by over 100 K.", "rev-vdW-DF2": 648.0, "r²SCAN+rVV10": 698.0, "optB88-vdW": 648.0}, {"member": "Ru(PhEt)(chd)", "note": "No temperature can be given in RPBE. With shared crowding, 523 K. The precursor's carbon has no sink in the model's main runs, so any that stays shuts the face, and limits the growth by assumption. A lack of deposition by the precursor alone, or a window's upper end, is therefore no sign that it's stable. Only bare C atoms and chains become graphite, so any other fragments can jam the face, and delay that by over 100 K.", "rev-vdW-DF2": 498.0, "r²SCAN+rVV10": 548.0, "optB88-vdW": 498.0}, {"member": "Ru(acac)2(CO)2", "note": "No temperature can be given in RPBE. The precursor's carbon has no sink in the model's main runs, so any that stays shuts the face, and limits the growth by assumption. A lack of deposition by the precursor alone, or a window's upper end, is therefore no sign that it's stable. Only bare C atoms and chains become graphite, so any other fragments can jam the face, and delay that by over 100 K.", "rev-vdW-DF2": 448.0, "r²SCAN+rVV10": 473.0, "optB88-vdW": 423.0}, {"member": "Ru(acac)3", "note": "No temperature can be given in RPBE. The precursor's carbon has no sink in the model's main runs, so any that stays shuts the face, and limits the growth by assumption. A lack of deposition by the precursor alone, or a window's upper end, is therefore no sign that it's stable. Only bare C atoms and chains become graphite, so any other fragments can jam the face, and delay that by over 100 K.", "rev-vdW-DF2": 448.0, "r²SCAN+rVV10": 498.0, "optB88-vdW": 448.0}, {"member": "Ru(chd)(CO)3", "note": "The precursor's carbon has no sink in the model's main runs, so any that stays shuts the face, and limits the growth by assumption. A lack of deposition by the precursor alone, or a window's upper end, is therefore no sign that it's stable. In the other limit, if its carbon can also become graphite with no barrier, which may be too easy, the precursor alone first goes on depositing at 100 °C in rev-vdW-DF2. Only bare C atoms and chains become graphite, so any other fragments can jam the face, and delay that by over 100 K.", "optB88-vdW": 348.0}, {"member": "Ru(cod)(CO)3", "note": "The precursor's carbon has no sink in the model's main runs, so any that stays shuts the face, and limits the growth by assumption. A lack of deposition by the precursor alone, or a window's upper end, is therefore no sign that it's stable. In the other limit, if its carbon can also become graphite with no barrier, which may be too easy, the precursor alone first goes on depositing at 325 °C in rev-vdW-DF2. Only bare C atoms and chains become graphite, so any other fragments can jam the face, and delay that by over 100 K.", "rev-vdW-DF2": 598.0, "optB88-vdW": 673.0, "RPBE": 698.0}, {"member": "Ru(cymene)(chd)", "note": "No temperature can be given in RPBE. The precursor's carbon has no sink in the model's main runs, so any that stays shuts the face, and limits the growth by assumption. A lack of deposition by the precursor alone, or a window's upper end, is therefore no sign that it's stable. In the other limit, if its carbon can also become graphite with no barrier, which may be too easy, the precursor alone first goes on depositing at 250 °C in rev-vdW-DF2. Only bare C atoms and chains become graphite, so any other fragments can jam the face, and delay that by over 100 K.", "rev-vdW-DF2": 523.0, "r²SCAN+rVV10": 573.0, "optB88-vdW": 498.0}, {"member": "Ru(cymene)(tmm)", "note": "No temperature can be given in RPBE. The precursor's carbon has no sink in the model's main runs, so any that stays shuts the face, and limits the growth by assumption. A lack of deposition by the precursor alone, or a window's upper end, is therefore no sign that it's stable. In the other limit, if its carbon can also become graphite with no barrier, which may be too easy, the precursor alone first goes on depositing at 250 °C in rev-vdW-DF2. Only bare C atoms and chains become graphite, so any other fragments can jam the face, and delay that by over 100 K.", "rev-vdW-DF2": 523.0, "r²SCAN+rVV10": 573.0, "optB88-vdW": 523.0}, {"member": "Ru(dmbd)(CO)3", "note": "With shared crowding, 573 K. The precursor's carbon has no sink in the model's main runs, so any that stays shuts the face, and limits the growth by assumption. A lack of deposition by the precursor alone, or a window's upper end, is therefore no sign that it's stable. In the other limit, if its carbon can also become graphite with no barrier, which may be too easy, the precursor alone first goes on depositing at 275 °C in rev-vdW-DF2. Only bare C atoms and chains become graphite, so any other fragments can jam the face, and delay that by over 100 K.", "rev-vdW-DF2": 548.0, "r²SCAN+rVV10": 548.0, "optB88-vdW": 548.0, "RPBE": 473.0}, {"member": "Ru(dmpd)2", "note": "No temperature can be given in RPBE. The precursor's carbon has no sink in the model's main runs, so any that stays shuts the face, and limits the growth by assumption. A lack of deposition by the precursor alone, or a window's upper end, is therefore no sign that it's stable. Only bare C atoms and chains become graphite, so any other fragments can jam the face, and delay that by over 100 K.", "rev-vdW-DF2": 473.0, "r²SCAN+rVV10": 498.0, "optB88-vdW": 473.0}, {"member": "Ru(hfac)2(CO)2", "note": "No temperature can be given in rev-vdW-DF2, r²SCAN+rVV10, optB88-vdW and RPBE. The precursor's carbon has no sink in the model's main runs, so any that stays shuts the face, and limits the growth by assumption. A lack of deposition by the precursor alone, or a window's upper end, is therefore no sign that it's stable. In the other limit, if its carbon can also become graphite with no barrier, which may be too easy, the precursor alone still stops up to 650 °C in rev-vdW-DF2. Other residues, or fragments that don't reach bare C, can still shut the face, so that is no sign of stability either."}, {"member": "Ru(tmm)(CO)3", "note": "The precursor's carbon has no sink in the model's main runs, so any that stays shuts the face, and limits the growth by assumption. A lack of deposition by the precursor alone, or a window's upper end, is therefore no sign that it's stable. Only bare C atoms and chains become graphite, so any other fragments can jam the face, and delay that by over 100 K.", "rev-vdW-DF2": 573.0, "r²SCAN+rVV10": 598.0, "optB88-vdW": 573.0, "RPBE": 473.0}, {"member": "Ru3(CO)12", "note": "Perhaps lower in RPBE. The precursor's carbon has no sink in the model's main runs, so any that stays shuts the face, and limits the growth by assumption. A lack of deposition by the precursor alone, or a window's upper end, is therefore no sign that it's stable. In the other limit, if its carbon can also become graphite with no barrier, which may be too easy, the precursor alone first goes on depositing at 100 °C in rev-vdW-DF2. Only bare C atoms and chains become graphite, so any other fragments can jam the face, and delay that by over 100 K.", "r²SCAN+rVV10": 398.0, "optB88-vdW": 348.0}, {"member": "RuCp2", "note": "No temperature can be given in RPBE. The precursor's carbon has no sink in the model's main runs, so any that stays shuts the face, and limits the growth by assumption. A lack of deposition by the precursor alone, or a window's upper end, is therefore no sign that it's stable. In the other limit, if its carbon can also become graphite with no barrier, which may be too easy, the precursor alone first goes on depositing at 375 °C in rev-vdW-DF2. Only bare C atoms and chains become graphite, so any other fragments can jam the face, and delay that by over 100 K.", "rev-vdW-DF2": 648.0, "r²SCAN+rVV10": 673.0}, {"member": "[RuCl2(CO)3]2", "note": "The precursor's carbon has no sink in the model's main runs, so any that stays shuts the face, and limits the growth by assumption. A lack of deposition by the precursor alone, or a window's upper end, is therefore no sign that it's stable. Only bare C atoms and chains become graphite, so any other fragments can jam the face, and delay that by over 100 K. RuCl3 (which is assumed to be as volatile as RuI3) leaves as fast as its vapour pressure in the model allows at 425 to 475 °C in rev-vdW-DF2; 375 to 550 °C in r²SCAN+rVV10; 425 to 525 °C in optB88-vdW. That rate is an upper bound, and the pressure can be several powers of ten off, so any etching, onset or end of growth there is unsure.", "rev-vdW-DF2": 573.0, "optB88-vdW": 598.0}]}, {"quantity": "the width of the film's window of self-limited growth up to 400 °C, in K (25 for each temperature in it)", "methods_and_checks": ["Our own mean-field simulations of thermal ALD on one face of the film, every 25 °C from 50 to 650 °C, with rate constants from plane-wave DFT: rev-vdW-DF2's structures and vibrations, and each functional's single points. Doses are 10 Pa of the precursor for 2 s and 100 Pa of each co-reactant for 10 s. optB88-vdW is close kin to rev-vdW-DF2, and RPBE has no dispersion, which can give a molecule a false barrier to landing. The model has only the film's own surface and buries free carbon only where a quantity says so, so it can miss the decomposition that ends a real window. It assumes that by-products never return, so that an uphill cycle can run, that a dose of Si or B limits itself, and that just one layer of a compound film can react in a cycle, and mixes freely. It also assumes that H and a co-reactant's own species don't crowd the precursor's, though in DFT's layers they do. Many windows rest on that, so a note gives rev-vdW-DF2's value with shared crowding where it differs. Each cycle has its own list of steps, whose choice can change a carbon-bearing precursor's growth hundreds of times, and decide whether there is any. A full layer can jam, since a step's products need their whole size in it, which can give a false lack of growth. Growth counts as the film's where it's near its composition, the precursor doesn't go on depositing with its residues, and no one foreign solid stays favoured, with over one atom a nm² of its foreign elements on the face, through all the doses (in unlimited growth, the precursor's) of the last cycle, or of most of the last ones where they swing. One usually is after some dose, so a real film may be impure. Growth doesn't count as self-limited where a longer dose of the precursor, or of a co-reactant with Al or Zn, was found to raise the deposit steeply, to several layers. All four functionals put every checked deposition from a halide, a carbonyl or RuO4 too far uphill, by about half of its enthalpy's mean size, so a lack of growth, or etching, may be false even where they agree. This model missed our pass mark against published processes (70% of each outcome right, and temperatures within 50 K, better than guessing their median and 75% in order). So did an earlier version, whose cases guided its changes. It ran at its own doses, on flat faces, and is fitted to no case, but wasn't built blind to any. Growth counted, self-limited or not, at any temperature that the paper tried, unless one foreign solid stayed favoured. The figures are rev-vdW-DF2's. Its new cases are too few for a pass. Of 6 processes that grew the metal, it grew it in 3, but all of those are just old cases with one more dose. In 6 that grew an oxide or a nitride, it grew no metal, but nothing else either. For 7 precursors, its temperatures of decomposition were a mean 219 K from the published ones (42% of the absolute temperature; +162 K with its sign), or 120 K (23%; +40 K) if their carbon can become graphite, against 85 K for guessing their median. Many of the published ones are only upper bounds, and one is disputed. On the old cases, which are no test of the changes, it grew the metal in 19 of the 24 that did (RPBE in 4, and rev-vdW-DF2 in 2 if every adsorbate crowds every other), and wrongly in 3 of the 11 that didn't. It was off by 78 K (16%; +58 K) in 18 lowest reported temperatures of growth, against 47 K for guessing, and by 267 K (50%; +255 K) in 8 of decomposition, or 126 K (24%; +37 K) with graphite, against 86 K. Temperatures outside 50 to 650 °C count as those ends, and without graphite 9 of the 15 precursors didn't decompose below 650 °C. Most of the processes that grew the metal burn the ligands of Ru, Rh or Ir, and none confirms the model's growth from a chloride, or of a silicide or an aluminide. The model also missed our pass mark on published processes for Co, Cu, Ni, Pt, W and four nitrides, with no silicide or aluminide among them. They were listed beforehand, but the model was then changed after runs on closely related cycles, and a few weren't calculated. In rev-vdW-DF2 it grew the metal in 13 of 15 that did (7 if every adsorbate crowds every other, and 4 in RPBE), though two of those were only a Cu precursor's own decomposition. The count stayed at 13 until more of nitrogen's steps were added, which made it 14, but that came after these results had been seen, so the gain is no test. It grew the metal in just 2 of 12 more that had been set aside as poorer tests. It grew a conducting nitride in 2 of 10 that did, and only from 450 °C. Of 28 that gave an oxide, another nitride or nothing, it wrongly grew the conductor in 11 (4 with that crowding), and nothing in 14. With O₂ or O₃ as the only co-reactant, all 12 processes of Co, Cu, Ni and W really gave oxides, but it gave the metal in 7. It was off by a mean 122 K (23% of the absolute temperature; +89 K with its sign) in 11 lowest reported temperatures of growth, most of all on the nitrides, against 79 K for guessing their median. In 11 temperatures of decomposition, many only bounds and none on Cu or Ni, it was off by 264 K (51%; +264 K), or 135 K (26%; +84 K) with graphite, against 66 K. Those figures count as 650 °C the 2 that didn't grow below that, and the 7 that didn't decompose (1 with graphite)."], "members": [{"member": "Ru(C2H5)Cp(CO)2", "note": "With shared crowding, 0 K. The precursor's own deposition leaves 0 K of rev-vdW-DF2's window if its carbon can also become graphite with no barrier. At 400 °C, in most or all of the last cycles, rev-vdW-DF2 favours solid C after Ru(C2H5)Cp(CO)2, by 0.99 eV an atom; and C after NH3, by 0.43 eV an atom. The model keeps such atoms on top, for another dose to remove, so a real film may be less pure, or that solid. The precursor's carbon has no sink in the model's main runs, so any that stays shuts the face, and limits the growth by assumption. A lack of deposition by the precursor alone, or a window's upper end, is therefore no sign that it's stable. In the other limit, if its carbon can also become graphite with no barrier, which may be too easy, the precursor alone first goes on depositing at 375 °C in rev-vdW-DF2. Only bare C atoms and chains become graphite, so any other fragments can jam the face, and delay that by over 100 K. At 375 to 400 °C in rev-vdW-DF2; 350 and 475 °C in r²SCAN+rVV10; 325 and 400 to 425 °C in optB88-vdW the cycles don't settle, but swing, and their mean is given. Such swings need the model's uniform layer, and may not be real.", "r²SCAN+rVV10": 0.0, "optB88-vdW": 0.0, "RPBE": 0.0}, {"member": "Ru(C6H6)(chd)", "note": "With shared crowding, 0 K. The precursor's own deposition leaves 0 K of rev-vdW-DF2's window if its carbon can also become graphite with no barrier. At 400 °C rev-vdW-DF2 favours solid C after Ru(C6H6)(chd), by 0.75 eV an atom; and C after NH3, by 0.22 eV an atom. The model keeps such atoms on top, for another dose to remove, so a real film may be less pure, or that solid. The precursor's carbon has no sink in the model's main runs, so any that stays shuts the face, and limits the growth by assumption. A lack of deposition by the precursor alone, or a window's upper end, is therefore no sign that it's stable. In the other limit, if its carbon can also become graphite with no barrier, which may be too easy, the precursor alone first goes on depositing at 50 °C in rev-vdW-DF2. Only bare C atoms and chains become graphite, so any other fragments can jam the face, and delay that by over 100 K. Only thresholds tell the two apart, so it may still rise in step with the dose. ", "r²SCAN+rVV10": 0.0, "RPBE": 0.0}, {"member": "Ru(C6H6)(tmm)", "note": "With shared crowding, 0 K. The precursor's own deposition leaves 0 K of rev-vdW-DF2's window if its carbon can also become graphite with no barrier. At 400 °C rev-vdW-DF2 favours solid C after Ru(C6H6)(tmm), by 0.90 eV an atom. The model keeps such atoms on top, for another dose to remove, so a real film may be less pure, or that solid. The precursor's carbon has no sink in the model's main runs, so any that stays shuts the face, and limits the growth by assumption. A lack of deposition by the precursor alone, or a window's upper end, is therefore no sign that it's stable. In the other limit, if its carbon can also become graphite with no barrier, which may be too easy, the precursor alone first goes on depositing at 275 °C in rev-vdW-DF2. Only bare C atoms and chains become graphite, so any other fragments can jam the face, and delay that by over 100 K. ", "RPBE": 0.0}, {"member": "Ru(CH2CHCH2)2(cod)", "note": "The precursor's carbon has no sink in the model's main runs, so any that stays shuts the face, and limits the growth by assumption. A lack of deposition by the precursor alone, or a window's upper end, is therefore no sign that it's stable. In the other limit, if its carbon can also become graphite with no barrier, which may be too easy, the precursor alone first goes on depositing at 350 °C in rev-vdW-DF2. Only bare C atoms and chains become graphite, so any other fragments can jam the face, and delay that by over 100 K.", "rev-vdW-DF2": 0.0, "r²SCAN+rVV10": 0.0, "optB88-vdW": 0.0, "RPBE": 0.0}, {"member": "Ru(CH2CHCHCH2)(CO)3", "note": "As the precursor lands, a ligand already lets go of much of its hold on the metal, so its binding includes that, and its first barriers aren't those of the whole molecule. Whether a search finds such a form is partly chance, and can make similar precursors' binding differ by over 2 eV. The precursor's carbon has no sink in the model's main runs, so any that stays shuts the face, and limits the growth by assumption. A lack of deposition by the precursor alone, or a window's upper end, is therefore no sign that it's stable. In the other limit, if its carbon can also become graphite with no barrier, which may be too easy, the precursor alone first goes on depositing at 250 °C in rev-vdW-DF2. Only bare C atoms and chains become graphite, so any other fragments can jam the face, and delay that by over 100 K.", "rev-vdW-DF2": 0.0, "optB88-vdW": 0.0, "RPBE": 0.0}, {"member": "Ru(CH2CHCHCH2)(PhEt)", "note": "With shared crowding, 0 K. The precursor's own deposition leaves 0 K of rev-vdW-DF2's window if its carbon can also become graphite with no barrier. At 400 °C rev-vdW-DF2 favours solid C after Ru(CH2CHCHCH2)(PhEt), by 0.87 eV an atom; and C after NH3, by 0.38 eV an atom. The model keeps such atoms on top, for another dose to remove, so a real film may be less pure, or that solid. As the precursor lands, a ligand already lets go of much of its hold on the metal, so its binding includes that, and its first barriers aren't those of the whole molecule. Whether a search finds such a form is partly chance, and can make similar precursors' binding differ by over 2 eV. The precursor's carbon has no sink in the model's main runs, so any that stays shuts the face, and limits the growth by assumption. A lack of deposition by the precursor alone, or a window's upper end, is therefore no sign that it's stable. Only bare C atoms and chains become graphite, so any other fragments can jam the face, and delay that by over 100 K.", "optB88-vdW": 0.0, "RPBE": 0.0}, {"member": "Ru(CH3)Cp(CO)2", "note": "With shared crowding, 0 K. The precursor's own deposition leaves 0 K of rev-vdW-DF2's window if its carbon can also become graphite with no barrier. At 400 °C, in most or all of the last cycles, rev-vdW-DF2 favours solid C after Ru(CH3)Cp(CO)2, by 1.03 eV an atom; and C after NH3, by 0.44 eV an atom. The model keeps such atoms on top, for another dose to remove, so a real film may be less pure, or that solid. The precursor's carbon has no sink in the model's main runs, so any that stays shuts the face, and limits the growth by assumption. A lack of deposition by the precursor alone, or a window's upper end, is therefore no sign that it's stable. In the other limit, if its carbon can also become graphite with no barrier, which may be too easy, the precursor alone first goes on depositing at 400 °C in rev-vdW-DF2. Only bare C atoms and chains become graphite, so any other fragments can jam the face, and delay that by over 100 K. At 375 to 400 °C in rev-vdW-DF2; 350 to 375 and 450 °C in optB88-vdW the cycles don't settle, but swing, and their mean is given. Such swings need the model's uniform layer, and may not be real.", "r²SCAN+rVV10": 0.0, "optB88-vdW": 0.0, "RPBE": 0.0}, {"member": "Ru(CO)5", "note": "The precursor's carbon has no sink in the model's main runs, so any that stays shuts the face, and limits the growth by assumption. A lack of deposition by the precursor alone, or a window's upper end, is therefore no sign that it's stable. In the other limit, if its carbon can also become graphite with no barrier, which may be too easy, the precursor alone first goes on depositing at 75 °C in rev-vdW-DF2. Only bare C atoms and chains become graphite, so any other fragments can jam the face, and delay that by over 100 K. Only thresholds tell the two apart, so it may still rise in step with the dose.", "rev-vdW-DF2": 0.0, "optB88-vdW": 0.0, "RPBE": 0.0}, {"member": "Ru(EtCp)(dmpd)", "note": "The precursor's carbon has no sink in the model's main runs, so any that stays shuts the face, and limits the growth by assumption. A lack of deposition by the precursor alone, or a window's upper end, is therefore no sign that it's stable. In the other limit, if its carbon can also become graphite with no barrier, which may be too easy, the precursor alone first goes on depositing at 250 °C in rev-vdW-DF2. Only bare C atoms and chains become graphite, so any other fragments can jam the face, and delay that by over 100 K.", "rev-vdW-DF2": 0.0, "r²SCAN+rVV10": 0.0, "optB88-vdW": 0.0, "RPBE": 0.0}, {"member": "Ru(EtCp)2", "note": "The precursor's carbon has no sink in the model's main runs, so any that stays shuts the face, and limits the growth by assumption. A lack of deposition by the precursor alone, or a window's upper end, is therefore no sign that it's stable. In the other limit, if its carbon can also become graphite with no barrier, which may be too easy, the precursor alone first goes on depositing at 250 °C in rev-vdW-DF2. Only bare C atoms and chains become graphite, so any other fragments can jam the face, and delay that by over 100 K.", "rev-vdW-DF2": 0.0, "r²SCAN+rVV10": 0.0, "RPBE": 0.0}, {"member": "Ru(Me-amd)2(CO)2", "note": "With shared crowding, 0 K. The precursor's own deposition leaves 0 K of rev-vdW-DF2's window if its carbon can also become graphite with no barrier. At 350 °C rev-vdW-DF2 favours solid C after Ru(Me-amd)2(CO)2, by 1.01 eV an atom. The model keeps such atoms on top, for another dose to remove, so a real film may be less pure, or that solid. As the precursor lands, a ligand already lets go of much of its hold on the metal, so its binding includes that, and its first barriers aren't those of the whole molecule. Whether a search finds such a form is partly chance, and can make similar precursors' binding differ by over 2 eV. The precursor's carbon has no sink in the model's main runs, so any that stays shuts the face, and limits the growth by assumption. A lack of deposition by the precursor alone, or a window's upper end, is therefore no sign that it's stable. Only bare C atoms and chains become graphite, so any other fragments can jam the face, and delay that by over 100 K.", "rev-vdW-DF2": 150.0, "r²SCAN+rVV10": 150.0, "RPBE": 0.0}, {"member": "Ru(MeCp)2", "note": "The precursor's carbon has no sink in the model's main runs, so any that stays shuts the face, and limits the growth by assumption. A lack of deposition by the precursor alone, or a window's upper end, is therefore no sign that it's stable. In the other limit, if its carbon can also become graphite with no barrier, which may be too easy, the precursor alone first goes on depositing at 375 °C in rev-vdW-DF2. Only bare C atoms and chains become graphite, so any other fragments can jam the face, and delay that by over 100 K.", "rev-vdW-DF2": 0.0, "r²SCAN+rVV10": 0.0, "RPBE": 0.0}, {"member": "Ru(PF3)5", "rev-vdW-DF2": 0.0, "r²SCAN+rVV10": 0.0, "optB88-vdW": 0.0, "RPBE": 0.0}, {"member": "Ru(PhEt)(chd)", "note": "With shared crowding, 25 K. The precursor's carbon has no sink in the model's main runs, so any that stays shuts the face, and limits the growth by assumption. A lack of deposition by the precursor alone, or a window's upper end, is therefore no sign that it's stable. Only bare C atoms and chains become graphite, so any other fragments can jam the face, and delay that by over 100 K.", "rev-vdW-DF2": 0.0, "r²SCAN+rVV10": 0.0, "optB88-vdW": 0.0, "RPBE": 0.0}, {"member": "Ru(acac)2(CO)2", "note": "With shared crowding, 0 K. The precursor's own deposition leaves 0 K of rev-vdW-DF2's window if its carbon can also become graphite with no barrier. At 400 °C rev-vdW-DF2 favours solid C after Ru(acac)2(CO)2, by 0.91 eV an atom. The model keeps such atoms on top, for another dose to remove, so a real film may be less pure, or that solid. The precursor's carbon has no sink in the model's main runs, so any that stays shuts the face, and limits the growth by assumption. A lack of deposition by the precursor alone, or a window's upper end, is therefore no sign that it's stable. Only bare C atoms and chains become graphite, so any other fragments can jam the face, and delay that by over 100 K.", "rev-vdW-DF2": 50.0, "optB88-vdW": 50.0, "RPBE": 0.0}, {"member": "Ru(acac)3", "note": "With shared crowding, 0 K. The precursor's own deposition leaves 0 K of rev-vdW-DF2's window if its carbon can also become graphite with no barrier. At 375 °C rev-vdW-DF2 favours solid C after Ru(acac)3, by 0.82 eV an atom. The model keeps such atoms on top, for another dose to remove, so a real film may be less pure, or that solid. The precursor's carbon has no sink in the model's main runs, so any that stays shuts the face, and limits the growth by assumption. A lack of deposition by the precursor alone, or a window's upper end, is therefore no sign that it's stable. Only bare C atoms and chains become graphite, so any other fragments can jam the face, and delay that by over 100 K.", "RPBE": 0.0}, {"member": "Ru(chd)(CO)3", "note": "The precursor's carbon has no sink in the model's main runs, so any that stays shuts the face, and limits the growth by assumption. A lack of deposition by the precursor alone, or a window's upper end, is therefore no sign that it's stable. In the other limit, if its carbon can also become graphite with no barrier, which may be too easy, the precursor alone first goes on depositing at 100 °C in rev-vdW-DF2. Only bare C atoms and chains become graphite, so any other fragments can jam the face, and delay that by over 100 K.", "rev-vdW-DF2": 0.0, "r²SCAN+rVV10": 0.0, "optB88-vdW": 0.0, "RPBE": 0.0}, {"member": "Ru(cod)(CO)3", "note": "With shared crowding, 0 K. The precursor's own deposition leaves 0 K of rev-vdW-DF2's window if its carbon can also become graphite with no barrier. At 400 °C, in most or all of the last cycles, rev-vdW-DF2 favours solid C after Ru(cod)(CO)3, by 0.98 eV an atom; and C after NH3, by 0.33 eV an atom. The model keeps such atoms on top, for another dose to remove, so a real film may be less pure, or that solid. The precursor's carbon has no sink in the model's main runs, so any that stays shuts the face, and limits the growth by assumption. A lack of deposition by the precursor alone, or a window's upper end, is therefore no sign that it's stable. In the other limit, if its carbon can also become graphite with no barrier, which may be too easy, the precursor alone first goes on depositing at 325 °C in rev-vdW-DF2. Only bare C atoms and chains become graphite, so any other fragments can jam the face, and delay that by over 100 K. At 375 to 400 °C in rev-vdW-DF2; 350 °C in r²SCAN+rVV10; 350 to 425 °C in optB88-vdW the cycles don't settle, but swing, and their mean is given. Such swings need the model's uniform layer, and may not be real.", "r²SCAN+rVV10": 0.0, "optB88-vdW": 0.0, "RPBE": 0.0}, {"member": "Ru(cymene)(chd)", "note": "The precursor's carbon has no sink in the model's main runs, so any that stays shuts the face, and limits the growth by assumption. A lack of deposition by the precursor alone, or a window's upper end, is therefore no sign that it's stable. In the other limit, if its carbon can also become graphite with no barrier, which may be too easy, the precursor alone first goes on depositing at 250 °C in rev-vdW-DF2. Only bare C atoms and chains become graphite, so any other fragments can jam the face, and delay that by over 100 K. At 375 to 400 °C in rev-vdW-DF2; 475 °C in r²SCAN+rVV10 the cycles don't settle, but swing, and their mean is given. Such swings need the model's uniform layer, and may not be real.", "rev-vdW-DF2": 0.0, "r²SCAN+rVV10": 0.0, "optB88-vdW": 0.0, "RPBE": 0.0}, {"member": "Ru(cymene)(tmm)", "note": "With shared crowding, 0 K. The precursor's own deposition leaves 0 K of rev-vdW-DF2's window if its carbon can also become graphite with no barrier. At 400 °C rev-vdW-DF2 favours solid C after Ru(cymene)(tmm), by 0.79 eV an atom; and C after NH3, by 0.41 eV an atom. The model keeps such atoms on top, for another dose to remove, so a real film may be less pure, or that solid. The precursor's carbon has no sink in the model's main runs, so any that stays shuts the face, and limits the growth by assumption. A lack of deposition by the precursor alone, or a window's upper end, is therefore no sign that it's stable. In the other limit, if its carbon can also become graphite with no barrier, which may be too easy, the precursor alone first goes on depositing at 250 °C in rev-vdW-DF2. Only bare C atoms and chains become graphite, so any other fragments can jam the face, and delay that by over 100 K.", "r²SCAN+rVV10": 50.0, "optB88-vdW": 0.0, "RPBE": 0.0}, {"member": "Ru(dmbd)(CO)3", "note": "With shared crowding, 0 K. The precursor's own deposition leaves 0 K of rev-vdW-DF2's window if its carbon can also become graphite with no barrier. At 400 °C rev-vdW-DF2 favours solid C after Ru(dmbd)(CO)3, by 1.13 eV an atom. The model keeps such atoms on top, for another dose to remove, so a real film may be less pure, or that solid. The precursor's carbon has no sink in the model's main runs, so any that stays shuts the face, and limits the growth by assumption. A lack of deposition by the precursor alone, or a window's upper end, is therefore no sign that it's stable. In the other limit, if its carbon can also become graphite with no barrier, which may be too easy, the precursor alone first goes on depositing at 275 °C in rev-vdW-DF2. Only bare C atoms and chains become graphite, so any other fragments can jam the face, and delay that by over 100 K.", "RPBE": 0.0}, {"member": "Ru(dmpd)2", "note": "With shared crowding, 0 K. The precursor's own deposition leaves 0 K of rev-vdW-DF2's window if its carbon can also become graphite with no barrier. At 400 °C rev-vdW-DF2 favours solid C after Ru(dmpd)2, by 1.10 eV an atom. The model keeps such atoms on top, for another dose to remove, so a real film may be less pure, or that solid. The precursor's carbon has no sink in the model's main runs, so any that stays shuts the face, and limits the growth by assumption. A lack of deposition by the precursor alone, or a window's upper end, is therefore no sign that it's stable. Only bare C atoms and chains become graphite, so any other fragments can jam the face, and delay that by over 100 K.", "RPBE": 0.0}, {"member": "Ru(hfac)2(CO)2", "note": "With shared crowding, 0 K. At 375 °C rev-vdW-DF2 favours solid C after Ru(hfac)2(CO)2, by 0.34 eV an atom. The model keeps such atoms on top, for another dose to remove, so a real film may be less pure, or that solid. The precursor's carbon has no sink in the model's main runs, so any that stays shuts the face, and limits the growth by assumption. A lack of deposition by the precursor alone, or a window's upper end, is therefore no sign that it's stable. In the other limit, if its carbon can also become graphite with no barrier, which may be too easy, the precursor alone still stops up to 650 °C in rev-vdW-DF2. Other residues, or fragments that don't reach bare C, can still shut the face, so that is no sign of stability either. Such swings need the model's uniform layer, and may not be real.", "r²SCAN+rVV10": 150.0, "RPBE": 0.0}, {"member": "Ru(tmm)(CO)3", "note": "The precursor's carbon has no sink in the model's main runs, so any that stays shuts the face, and limits the growth by assumption. A lack of deposition by the precursor alone, or a window's upper end, is therefore no sign that it's stable. Only bare C atoms and chains become graphite, so any other fragments can jam the face, and delay that by over 100 K. ", "rev-vdW-DF2": 0.0, "r²SCAN+rVV10": 100.0, "optB88-vdW": 0.0, "RPBE": 0.0}, {"member": "Ru3(CO)12", "note": "The precursor's carbon has no sink in the model's main runs, so any that stays shuts the face, and limits the growth by assumption. A lack of deposition by the precursor alone, or a window's upper end, is therefore no sign that it's stable. In the other limit, if its carbon can also become graphite with no barrier, which may be too easy, the precursor alone first goes on depositing at 100 °C in rev-vdW-DF2. Only bare C atoms and chains become graphite, so any other fragments can jam the face, and delay that by over 100 K.", "rev-vdW-DF2": 0.0, "optB88-vdW": 0.0, "RPBE": 0.0}, {"member": "RuCl4", "note": "With shared crowding, 0 K. RuCl3 (which is assumed to be as volatile as RuI3) leaves as fast as its vapour pressure in the model allows at 400 to 575 °C in rev-vdW-DF2; 350 to 600 °C in r²SCAN+rVV10; 425 to 625 °C in optB88-vdW. That rate is an upper bound, and the pressure can be several powers of ten off, so any etching, onset or end of growth there is unsure. Each functional takes free RuCl4 at its own lowest spin, with 0 unpaired electrons in rev-vdW-DF2, but 4 in r²SCAN+rVV10. On the face they all began from rev-vdW-DF2's spin, so one that favours another may bind it too weakly, by up to several tenths of an eV.", "optB88-vdW": 100.0}, {"member": "RuCp2", "note": "With shared crowding, 0 K. The precursor's own deposition leaves 0 K of rev-vdW-DF2's window if its carbon can also become graphite with no barrier. At 400 °C, in most or all of the last cycles, rev-vdW-DF2 favours solid C after RuCp2, by 0.98 eV an atom; and C after NH3, by 0.42 eV an atom. The model keeps such atoms on top, for another dose to remove, so a real film may be less pure, or that solid. The precursor's carbon has no sink in the model's main runs, so any that stays shuts the face, and limits the growth by assumption. A lack of deposition by the precursor alone, or a window's upper end, is therefore no sign that it's stable. In the other limit, if its carbon can also become graphite with no barrier, which may be too easy, the precursor alone first goes on depositing at 375 °C in rev-vdW-DF2. Only bare C atoms and chains become graphite, so any other fragments can jam the face, and delay that by over 100 K. At 350 to 400 °C in rev-vdW-DF2; 325 to 350 °C in r²SCAN+rVV10; 350 to 425 °C in optB88-vdW the cycles don't settle, but swing, and their mean is given. Such swings need the model's uniform layer, and may not be real.", "r²SCAN+rVV10": 0.0, "optB88-vdW": 0.0, "RPBE": 0.0}, {"member": "RuF5", "note": "With shared crowding, 50 K. That rate is an upper bound, and the pressure can be several powers of ten off, so any etching, onset or end of growth there is unsure. Up to 400 °C the film is etched as RuF4 (which is assumed to be as volatile as RhF4) in only some functionals (350 to 400 °C in RPBE), so that may be their error.", "RPBE": 0.0}, {"member": "RuH2(PF3)4", "rev-vdW-DF2": 0.0, "r²SCAN+rVV10": 0.0, "optB88-vdW": 0.0, "RPBE": 0.0}, {"member": "RuO4", "note": "At 275 °C rev-vdW-DF2 favours solid RuO2 after RuO4, by 0.18 eV an atom; and RuO2 after NH3, by 0.03 eV an atom. The model keeps such atoms on top, for another dose to remove, so a real film may be less pure, or that solid. RuO3 leaves as fast as its vapour pressure in the model allows at 425 to 650 °C in rev-vdW-DF2; 625 to 650 °C in r²SCAN+rVV10; 450 to 650 °C in optB88-vdW. That rate is an upper bound, and the pressure can be several powers of ten off, so any etching, onset or end of growth there is unsure.", "rev-vdW-DF2": 275.0, "r²SCAN+rVV10": 325.0, "optB88-vdW": 250.0}, {"member": "RuOF4", "note": "At 375 °C rev-vdW-DF2 favours solid RuO2 after RuOF4, by 0.37 eV an atom. The model keeps such atoms on top, for another dose to remove, so a real film may be less pure, or that solid. Its outcome depends on steps whose tops weren't found. That rate is an upper bound, and the pressure can be several powers of ten off, so any etching, onset or end of growth there is unsure. At 150 °C in r²SCAN+rVV10 the cycles don't settle, but swing, and their mean is given. Such swings need the model's uniform layer, and may not be real.", "RPBE": 0.0}, {"member": "[RuCl2(CO)3]2", "note": "With shared crowding, 50 K. The precursor's carbon has no sink in the model's main runs, so any that stays shuts the face, and limits the growth by assumption. A lack of deposition by the precursor alone, or a window's upper end, is therefore no sign that it's stable. Only bare C atoms and chains become graphite, so any other fragments can jam the face, and delay that by over 100 K. RuCl3 (which is assumed to be as volatile as RuI3) leaves as fast as its vapour pressure in the model allows at 425 to 475 °C in rev-vdW-DF2; 375 to 550 °C in r²SCAN+rVV10; 425 to 525 °C in optB88-vdW. That rate is an upper bound, and the pressure can be several powers of ten off, so any etching, onset or end of growth there is unsure."}]}]}